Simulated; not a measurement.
{"series": "Thermal ALD on Mo(110) with O2 and then NH3", "what_changes": "the metal's precursor", "about": "These values are gathered from the members' own records, and the series may have further members that aren't given here. A pair of members is compared in the methods that have both. The methods disagree on it if two put it in opposite orders, each by more than any stated margin, and it's otherwise too close to tell if one is within that margin. Signs are counted likewise. A percentage is null where the mean size is within the margin. Agreement between methods doesn't show that they're right.", "quantities": [{"quantity": "the lowest temperature at which the film grows, limited or not, in K", "methods_and_checks": ["Our own mean-field simulations of thermal ALD on one face of the film, every 25 °C from 50 to 650 °C, with rate constants from plane-wave DFT: rev-vdW-DF2's structures and vibrations, and each functional's single points. Doses are 10 Pa of the precursor for 2 s and 100 Pa of each co-reactant for 10 s. optB88-vdW is close kin to rev-vdW-DF2, and RPBE has no dispersion, which can give a molecule a false barrier to landing. The model has only the film's own surface and buries free carbon only where a quantity says so, so it can miss the decomposition that ends a real window. It assumes that by-products never return, so that an uphill cycle can run, that a dose of Si or B limits itself, and that just one layer of a compound film can react in a cycle, and mixes freely. It also assumes that H and a co-reactant's own species don't crowd the precursor's, though in DFT's layers they do. Many windows rest on that, so a note gives rev-vdW-DF2's value with shared crowding where it differs. Each cycle has its own list of steps, whose choice can change a carbon-bearing precursor's growth hundreds of times, and decide whether there is any. A full layer can jam, since a step's products need their whole size in it, which can give a false lack of growth. Growth can be very sensitive to those sizes: making one residue 7% smaller cut one cycle's a hundredfold, and giving fragments that differ only in H their own sizes, in place of one, moved some onsets by over 200 K, in several functionals alike. Growth counts as the film's where it's near its composition, the precursor doesn't go on depositing with its residues, and no one foreign solid stays favoured, with over one atom a nm² of its foreign elements on the face, through all the doses (in unlimited growth, the precursor's) of the last cycle, or of most of the last ones where they swing. One usually is after some dose, so a real film may be impure. Growth doesn't count as self-limited where a longer dose of the precursor, or of a co-reactant with Al or Zn, was found to raise the deposit steeply, to several layers. All four functionals put every checked deposition from a halide, a carbonyl or RuO4 too far uphill, by about half of its enthalpy's mean size, so a lack of growth, or etching, may be false even where they agree. This model missed our pass mark against published processes (70% of each outcome right, and temperatures within 50 K, better than guessing their median and 75% in order). So did an earlier version, whose cases guided its changes. It ran at its own doses, on flat faces, and is fitted to no case, but wasn't built blind to any. Growth counted, self-limited or not, at any temperature that the paper tried, unless one foreign solid stayed favoured. The figures are rev-vdW-DF2's. Its new cases are too few for a pass. Of 6 processes that grew the metal, it grew it in 3, but all of those are just old cases with one more dose. In 6 that grew an oxide or a nitride, it grew no metal, but nothing else either. For 7 precursors, its temperatures of decomposition were a mean 219 K from the published ones (42% of the absolute temperature; +162 K with its sign), or 120 K (23%; +40 K) if their carbon can become graphite, against 85 K for guessing their median. Many of the published ones are only upper bounds, and one is disputed. On the old cases, which are no test of the changes, it grew the metal in 19 of the 24 that did (RPBE in 4, and rev-vdW-DF2 in 2 if every adsorbate crowds every other), and wrongly in 3 of the 11 that didn't. It was off by 78 K (16%; +58 K) in 18 lowest reported temperatures of growth, against 47 K for guessing, and by 267 K (50%; +255 K) in 8 of decomposition, or 126 K (24%; +37 K) with graphite, against 86 K. Temperatures outside 50 to 650 °C count as those ends, and without graphite 9 of the 15 precursors didn't decompose below 650 °C. Most of the processes that grew the metal burn the ligands of Ru, Rh or Ir, and none confirms the model's growth from a chloride, or of a silicide or an aluminide. The model also missed our pass mark on published processes for Co, Cu, Ni, Pt, W and four nitrides, with no silicide or aluminide among them. They were listed beforehand, but the model was then changed after runs on closely related cycles, and a few weren't calculated. In rev-vdW-DF2 it grew the metal in 13 of 15 that did (7 if every adsorbate crowds every other, and 4 in RPBE), though two of those were only a Cu precursor's own decomposition. The count stayed at 13 until more of nitrogen's steps were added, which made it 14, but that came after these results had been seen, so the gain is no test. It grew the metal in just 2 of 12 more that had been set aside as poorer tests. It grew a conducting nitride in 2 of 10 that did, and only from 450 °C. Of 28 that gave an oxide, another nitride or nothing, it wrongly grew the conductor in 11 (4 with that crowding), and nothing in 14. With O₂ or O₃ as the only co-reactant, all 12 processes of Co, Cu, Ni and W really gave oxides, but it gave the metal in 7. It was off by a mean 122 K (23% of the absolute temperature; +89 K with its sign) in 11 lowest reported temperatures of growth, most of all on the nitrides, against 79 K for guessing their median. In 11 temperatures of decomposition, many only bounds and none on Cu or Ni, it was off by 264 K (51%; +264 K), or 135 K (26%; +84 K) with graphite, against 66 K. Those figures count as 650 °C the 2 that didn't grow below that, and the 7 that didn't decompose (1 with graphite)."], "members": [{"member": "Mo((CH3)3CN)2(N(CH3)2)2", "note": "None up to 923 K in RPBE. With shared crowding, none. How much of it would form wasn't calculated. The precursor's carbon has no sink in the model's main runs, so any that stays shuts the face, and limits the growth by assumption. A lack of deposition by the precursor alone, or a window's upper end, is therefore no sign that it's stable. In the other limit, if its carbon can also become graphite with no barrier, which may be too easy, the precursor alone first goes on depositing at 550 °C in rev-vdW-DF2. Only bare C atoms and chains become graphite, so any other fragments can jam the face, and delay that by over 100 K. Near or below the simulated amounts of CN* and O*, DFT's layers rebuild the face or react, so their saturation is unsure, and a real face may go on reacting.", "r²SCAN+rVV10": 898.0, "optB88-vdW": 823.0}, {"member": "Mo((CH3)3CN)2Cl2", "note": "None up to 923 K in rev-vdW-DF2, r²SCAN+rVV10, optB88-vdW and RPBE. The precursor's carbon has no sink in the model's main runs, so any that stays shuts the face, and limits the growth by assumption. A lack of deposition by the precursor alone, or a window's upper end, is therefore no sign that it's stable. In the other limit, if its carbon can also become graphite with no barrier, which may be too easy, the precursor alone first goes on depositing at 625 °C in rev-vdW-DF2. Only bare C atoms and chains become graphite, so any other fragments can jam the face, and delay that by over 100 K. Near or below the simulated amounts of O*, DFT's layers rebuild the face or react, so their saturation is unsure, and a real face may go on reacting."}, {"member": "Mo(C6H6)(CO)3", "note": "None up to 923 K in rev-vdW-DF2, r²SCAN+rVV10 and optB88-vdW. How much of it would form wasn't calculated. At 350 °C in rev-vdW-DF2 the deposit rises in step with the precursor's dose, though the precursor alone deposits almost nothing. That run has only the shared steps, and may crowd the precursor's own O, N or Si differently, so either result may be false. The precursor's carbon has no sink in the model's main runs, so any that stays shuts the face, and limits the growth by assumption. A lack of deposition by the precursor alone, or a window's upper end, is therefore no sign that it's stable. In the other limit, if its carbon can also become graphite with no barrier, which may be too easy, the precursor alone first goes on depositing at 225 °C in rev-vdW-DF2. Only bare C atoms and chains become graphite, so any other fragments can jam the face, and delay that by over 100 K. Growth counts as self-limited at 650 °C in RPBE, though it's unlimited at a lower temperature. Only thresholds tell the two apart, so it may still rise in step with the dose. Near or below the simulated amounts of O*, DFT's layers rebuild the face or react, so their saturation is unsure, and a real face may go on reacting.", "RPBE": 423.0}, {"member": "Mo(C6H6)2", "note": "None up to 923 K in rev-vdW-DF2, r²SCAN+rVV10, optB88-vdW and RPBE. How much of it would form wasn't calculated. The precursor's carbon has no sink in the model's main runs, so any that stays shuts the face, and limits the growth by assumption. A lack of deposition by the precursor alone, or a window's upper end, is therefore no sign that it's stable. In the other limit, if its carbon can also become graphite with no barrier, which may be too easy, the precursor alone first goes on depositing at 150 °C in rev-vdW-DF2. Only bare C atoms and chains become graphite, so any other fragments can jam the face, and delay that by over 100 K. Growth counts as self-limited at 500 to 650 °C in rev-vdW-DF2; 550 to 650 °C in r²SCAN+rVV10, though it's unlimited at a lower temperature. Only thresholds tell the two apart, so it may still rise in step with the dose. Growth counts as self-limited at 325 to 400 °C in RPBE, but may not be saturated, since at up to 100 K less the deposit rises steeply with a longer dose. Near or below the simulated amounts of O*, DFT's layers rebuild the face or react, so their saturation is unsure, and a real face may go on reacting."}, {"member": "Mo(CH2CHCH2)4", "note": "With shared crowding, none. At 400 °C rev-vdW-DF2 favours solid C after Mo(CH2CHCH2)4, by 0.46 eV an atom; and MoO2 after O2, by 1.51 eV an atom; and MoO2 after NH3, by 1.24 eV an atom. The model keeps such atoms on top, for another dose to remove, so a real film may be less pure, or that solid. As the precursor lands, a ligand already lets go of much of its hold on the metal, so its binding includes that, and its first barriers aren't those of the whole molecule. Whether a search finds such a form is partly chance, and can make similar precursors' binding differ by over 2 eV. The precursor's carbon has no sink in the model's main runs, so any that stays shuts the face, and limits the growth by assumption. A lack of deposition by the precursor alone, or a window's upper end, is therefore no sign that it's stable. In the other limit, if its carbon can also become graphite with no barrier, which may be too easy, the precursor alone first goes on depositing at 225 °C in rev-vdW-DF2. Only bare C atoms and chains become graphite, so any other fragments can jam the face, and delay that by over 100 K. Near or below the simulated amounts of O*, DFT's layers rebuild the face or react, so their saturation is unsure, and a real face may go on reacting.", "r²SCAN+rVV10": 723.0, "optB88-vdW": 673.0}, {"member": "Mo(CH2CHCH2)Cp(CO)2", "note": "With shared crowding, none. The cycles already deposit from 473 K in rev-vdW-DF2 (solid MoO2), 498 K in r²SCAN+rVV10 (solid MoO2), 498 K in optB88-vdW (solid MoO2) and 523 K in RPBE (solid Mo4O11), and only the favouring of that solid keeps this from counting. How much of it would form wasn't calculated. At 400 °C rev-vdW-DF2 favours solid C after Mo(CH2CHCH2)Cp(CO)2, by 0.78 eV an atom; and MoO2 after O2, by 1.51 eV an atom; and MoO2 after NH3, by 1.24 eV an atom. The model keeps such atoms on top, for another dose to remove, so a real film may be less pure, or that solid. As the precursor lands, a ligand already lets go of much of its hold on the metal, so its binding includes that, and its first barriers aren't those of the whole molecule. Whether a search finds such a form is partly chance, and can make similar precursors' binding differ by over 2 eV. The precursor's carbon has no sink in the model's main runs, so any that stays shuts the face, and limits the growth by assumption. A lack of deposition by the precursor alone, or a window's upper end, is therefore no sign that it's stable. In the other limit, if its carbon can also become graphite with no barrier, which may be too easy, the precursor alone first goes on depositing at 525 °C in rev-vdW-DF2. Only bare C atoms and chains become graphite, so any other fragments can jam the face, and delay that by over 100 K. Near or below the simulated amounts of O*, DFT's layers rebuild the face or react, so their saturation is unsure, and a real face may go on reacting.", "r²SCAN+rVV10": 698.0, "optB88-vdW": 673.0}, {"member": "Mo(CH2CHCHCH2)3", "note": "With shared crowding, none. How much of it would form wasn't calculated. As the precursor lands, a ligand already lets go of much of its hold on the metal, so its binding includes that, and its first barriers aren't those of the whole molecule. Whether a search finds such a form is partly chance, and can make similar precursors' binding differ by over 2 eV. The precursor's carbon has no sink in the model's main runs, so any that stays shuts the face, and limits the growth by assumption. A lack of deposition by the precursor alone, or a window's upper end, is therefore no sign that it's stable. In the other limit, if its carbon can also become graphite with no barrier, which may be too easy, the precursor alone first goes on depositing at 125 °C in rev-vdW-DF2. Only bare C atoms and chains become graphite, so any other fragments can jam the face, and delay that by over 100 K. Near or below the simulated amounts of O*, DFT's layers rebuild the face or react, so their saturation is unsure, and a real face may go on reacting.", "r²SCAN+rVV10": 748.0, "optB88-vdW": 698.0}, {"member": "Mo(CO)6", "note": "None up to 923 K in rev-vdW-DF2, r²SCAN+rVV10, optB88-vdW and RPBE. How much of it would form wasn't calculated. The precursor's carbon has no sink in the model's main runs, so any that stays shuts the face, and limits the growth by assumption. A lack of deposition by the precursor alone, or a window's upper end, is therefore no sign that it's stable. In the other limit, if its carbon can also become graphite with no barrier, which may be too easy, the precursor alone first goes on depositing at 125 °C in rev-vdW-DF2. Only bare C atoms and chains become graphite, so any other fragments can jam the face, and delay that by over 100 K. Near or below the simulated amounts of O*, DFT's layers rebuild the face or react, so their saturation is unsure, and a real face may go on reacting."}, {"member": "Mo(N(CH3)2)4", "note": "None up to 923 K in RPBE. With shared crowding, none. How much of it would form wasn't calculated. The precursor's carbon has no sink in the model's main runs, so any that stays shuts the face, and limits the growth by assumption. A lack of deposition by the precursor alone, or a window's upper end, is therefore no sign that it's stable. In the other limit, if its carbon can also become graphite with no barrier, which may be too easy, the precursor alone first goes on depositing at 525 °C in rev-vdW-DF2. Only bare C atoms and chains become graphite, so any other fragments can jam the face, and delay that by over 100 K. Near or below the simulated amounts of CN* and O*, DFT's layers rebuild the face or react, so their saturation is unsure, and a real face may go on reacting.", "r²SCAN+rVV10": 898.0, "optB88-vdW": 823.0}, {"member": "Mo(PF3)6", "note": "None up to 923 K in rev-vdW-DF2, r²SCAN+rVV10, optB88-vdW and RPBE. Near or below the simulated amounts of O*, DFT's layers rebuild the face or react, so their saturation is unsure, and a real face may go on reacting."}, {"member": "Mo(PhEt)2", "note": "None up to 923 K in RPBE. With shared crowding, none. How much of it would form wasn't calculated. At 400 °C rev-vdW-DF2 favours solid MoC after Mo(PhEt)2, by 0.37 eV an atom; and MoO2 after O2, by 1.51 eV an atom; and MoO2 after NH3, by 1.24 eV an atom. The model keeps such atoms on top, for another dose to remove, so a real film may be less pure, or that solid. The precursor's carbon has no sink in the model's main runs, so any that stays shuts the face, and limits the growth by assumption. A lack of deposition by the precursor alone, or a window's upper end, is therefore no sign that it's stable. In the other limit, if its carbon can also become graphite with no barrier, which may be too easy, the precursor alone first goes on depositing at 200 °C in rev-vdW-DF2. Only bare C atoms and chains become graphite, so any other fragments can jam the face, and delay that by over 100 K. Near or below the simulated amounts of O*, DFT's layers rebuild the face or react, so their saturation is unsure, and a real face may go on reacting.", "r²SCAN+rVV10": 698.0, "optB88-vdW": 673.0}, {"member": "Mo(PhMe)2", "note": "None up to 923 K in RPBE. With shared crowding, none. How much of it would form wasn't calculated. At 400 °C rev-vdW-DF2 favours solid C after Mo(PhMe)2, by 0.43 eV an atom; and MoO2 after O2, by 1.51 eV an atom; and MoO2 after NH3, by 1.24 eV an atom. The model keeps such atoms on top, for another dose to remove, so a real film may be less pure, or that solid. Its outcome depends on steps whose tops weren't found. The precursor's carbon has no sink in the model's main runs, so any that stays shuts the face, and limits the growth by assumption. A lack of deposition by the precursor alone, or a window's upper end, is therefore no sign that it's stable. In the other limit, if its carbon can also become graphite with no barrier, which may be too easy, the precursor alone first goes on depositing at 100 °C in rev-vdW-DF2. Only bare C atoms and chains become graphite, so any other fragments can jam the face, and delay that by over 100 K. Near or below the simulated amounts of O*, DFT's layers rebuild the face or react, so their saturation is unsure, and a real face may go on reacting.", "r²SCAN+rVV10": 698.0, "optB88-vdW": 648.0}, {"member": "Mo(acac)3", "note": "With shared crowding, none. How much of it would form wasn't calculated. As the precursor lands, a ligand already lets go of much of its hold on the metal, so its binding includes that, and its first barriers aren't those of the whole molecule. Whether a search finds such a form is partly chance, and can make similar precursors' binding differ by over 2 eV. The precursor's carbon has no sink in the model's main runs, so any that stays shuts the face, and limits the growth by assumption. A lack of deposition by the precursor alone, or a window's upper end, is therefore no sign that it's stable. In the other limit, if its carbon can also become graphite with no barrier, which may be too easy, the precursor alone first goes on depositing at 625 °C in rev-vdW-DF2. Only bare C atoms and chains become graphite, so any other fragments can jam the face, and delay that by over 100 K. Near or below the simulated amounts of O*, DFT's layers rebuild the face or react, so their saturation is unsure, and a real face may go on reacting.", "r²SCAN+rVV10": 748.0, "optB88-vdW": 723.0, "RPBE": 648.0}, {"member": "MoBr4", "note": "None up to 923 K in optB88-vdW and RPBE. Up to 400 °C the film is etched as MoOBr3 in only some functionals (375 to 400 °C in RPBE), so that may be their error. Near or below the simulated amounts of O*, DFT's layers rebuild the face or react, so their saturation is unsure, and a real face may go on reacting.", "r²SCAN+rVV10": 898.0}, {"member": "MoCl4", "note": "None up to 923 K in rev-vdW-DF2, r²SCAN+rVV10, optB88-vdW and RPBE. Near or below the simulated amounts of O*, DFT's layers rebuild the face or react, so their saturation is unsure, and a real face may go on reacting."}, {"member": "MoCl5", "note": "None up to 923 K in rev-vdW-DF2, r²SCAN+rVV10, optB88-vdW and RPBE. MoCl4 leaves as fast as its vapour pressure in the model allows at 50 °C in optB88-vdW. That rate is an upper bound, and the pressure can be several powers of ten off, so any etching, onset or end of growth there is unsure. Near or below the simulated amounts of O*, DFT's layers rebuild the face or react, so their saturation is unsure, and a real face may go on reacting."}, {"member": "MoCp(CO)2(NO)", "note": "With shared crowding, none. How much of it would form wasn't calculated. The precursor's carbon has no sink in the model's main runs, so any that stays shuts the face, and limits the growth by assumption. A lack of deposition by the precursor alone, or a window's upper end, is therefore no sign that it's stable. In the other limit, if its carbon can also become graphite with no barrier, which may be too easy, the precursor alone first goes on depositing at 575 °C in rev-vdW-DF2. Only bare C atoms and chains become graphite, so any other fragments can jam the face, and delay that by over 100 K. At 400 °C in rev-vdW-DF2; 375 to 400 and 450 °C in optB88-vdW; 375 °C in RPBE the cycles don't settle, but swing, and their mean is given. Such swings need the model's uniform layer, and may not be real. Near or below the simulated amounts of O*, DFT's layers rebuild the face or react, so their saturation is unsure, and a real face may go on reacting.", "r²SCAN+rVV10": 848.0, "optB88-vdW": 723.0, "RPBE": 723.0}, {"member": "MoCp2Cl2", "note": "None up to 923 K in rev-vdW-DF2, r²SCAN+rVV10, optB88-vdW and RPBE. As the precursor lands, a ligand already lets go of much of its hold on the metal, so its binding includes that, and its first barriers aren't those of the whole molecule. Whether a search finds such a form is partly chance, and can make similar precursors' binding differ by over 2 eV. The precursor's carbon has no sink in the model's main runs, so any that stays shuts the face, and limits the growth by assumption. A lack of deposition by the precursor alone, or a window's upper end, is therefore no sign that it's stable. In the other limit, if its carbon can also become graphite with no barrier, which may be too easy, the precursor alone first goes on depositing at 400 °C in rev-vdW-DF2. Only bare C atoms and chains become graphite, so any other fragments can jam the face, and delay that by over 100 K. Near or below the simulated amounts of O*, DFT's layers rebuild the face or react, so their saturation is unsure, and a real face may go on reacting."}, {"member": "MoH2(EtCp)2", "note": "None up to 923 K in RPBE. With shared crowding, none. How much of it would form wasn't calculated. As the precursor lands, a ligand already lets go of much of its hold on the metal, so its binding includes that, and its first barriers aren't those of the whole molecule. Whether a search finds such a form is partly chance, and can make similar precursors' binding differ by over 2 eV. The precursor's carbon has no sink in the model's main runs, so any that stays shuts the face, and limits the growth by assumption. A lack of deposition by the precursor alone, or a window's upper end, is therefore no sign that it's stable. In the other limit, if its carbon can also become graphite with no barrier, which may be too easy, the precursor alone first goes on depositing at 200 °C in rev-vdW-DF2. Only bare C atoms and chains become graphite, so any other fragments can jam the face, and delay that by over 100 K. Near or below the simulated amounts of O*, DFT's layers rebuild the face or react, so their saturation is unsure, and a real face may go on reacting.", "r²SCAN+rVV10": 748.0, "optB88-vdW": 723.0}, {"member": "MoH2Cp2", "note": "With shared crowding, none. The cycles already deposit from 473 K in rev-vdW-DF2 (solid MoO2), 373 K in r²SCAN+rVV10 (solid MoO2), 473 K in optB88-vdW (solid MoO2) and 473 K in RPBE (solid Mo4O11), and only the favouring of that solid keeps this from counting. How much of it would form wasn't calculated. At 400 °C rev-vdW-DF2 favours solid C after MoH2Cp2, by 1.32 eV an atom; and MoO2 after O2, by 1.51 eV an atom; and MoO2 after NH3, by 1.24 eV an atom. The model keeps such atoms on top, for another dose to remove, so a real film may be less pure, or that solid. As the precursor lands, a ligand already lets go of much of its hold on the metal, so its binding includes that, and its first barriers aren't those of the whole molecule. Whether a search finds such a form is partly chance, and can make similar precursors' binding differ by over 2 eV. The precursor's carbon has no sink in the model's main runs, so any that stays shuts the face, and limits the growth by assumption. A lack of deposition by the precursor alone, or a window's upper end, is therefore no sign that it's stable. In the other limit, if its carbon can also become graphite with no barrier, which may be too easy, the precursor alone first goes on depositing at 75 °C in rev-vdW-DF2. Only bare C atoms and chains become graphite, so any other fragments can jam the face, and delay that by over 100 K. At 100 °C in r²SCAN+rVV10 the cycles don't settle, but swing, and their mean is given. Such swings need the model's uniform layer, and may not be real. Near or below the simulated amounts of O*, DFT's layers rebuild the face or react, so their saturation is unsure, and a real face may go on reacting.", "r²SCAN+rVV10": 698.0, "optB88-vdW": 673.0}, {"member": "MoHCp(CO)3", "note": "With shared crowding, none. The cycles already deposit from 498 K in rev-vdW-DF2 (solid MoO2), 523 K in r²SCAN+rVV10 (solid MoO2), 498 K in optB88-vdW (solid MoO2) and 473 K in RPBE (solid Mo4O11), and only the favouring of that solid keeps this from counting. How much of it would form wasn't calculated. At 400 °C rev-vdW-DF2 favours solid C after MoHCp(CO)3, by 1.32 eV an atom; and MoO2 after O2, by 1.51 eV an atom; and MoO2 after NH3, by 1.24 eV an atom. The model keeps such atoms on top, for another dose to remove, so a real film may be less pure, or that solid. The precursor's carbon has no sink in the model's main runs, so any that stays shuts the face, and limits the growth by assumption. A lack of deposition by the precursor alone, or a window's upper end, is therefore no sign that it's stable. In the other limit, if its carbon can also become graphite with no barrier, which may be too easy, the precursor alone first goes on depositing at 250 °C in rev-vdW-DF2. Only bare C atoms and chains become graphite, so any other fragments can jam the face, and delay that by over 100 K. Growth counts as self-limited at 250 to 650 °C in RPBE, though it's unlimited at a lower temperature. Only thresholds tell the two apart, so it may still rise in step with the dose. Near or below the simulated amounts of O*, DFT's layers rebuild the face or react, so their saturation is unsure, and a real face may go on reacting.", "r²SCAN+rVV10": 698.0, "optB88-vdW": 673.0}, {"member": "MoI4", "note": "None up to 923 K in rev-vdW-DF2, r²SCAN+rVV10, optB88-vdW and RPBE. MoI3 leaves as fast as its vapour pressure in the model allows at 400 to 425 °C in rev-vdW-DF2; 425 to 525 °C in r²SCAN+rVV10; 425 to 450 °C in optB88-vdW. That rate is an upper bound, and the pressure can be several powers of ten off, so any etching, onset or end of growth there is unsure. In rev-vdW-DF2 MoI4's dose is over 10,000 times its vapour pressure at 50 to 75 °C, so it would probably just condense there. The model doesn't let it, so any growth there may be false. Near or below the simulated amounts of O*, DFT's layers rebuild the face or react, so their saturation is unsure, and a real face may go on reacting."}, {"member": "MoO2(acac)2", "note": "None up to 923 K in rev-vdW-DF2, r²SCAN+rVV10, optB88-vdW and RPBE. The precursor's carbon has no sink in the model's main runs, so any that stays shuts the face, and limits the growth by assumption. A lack of deposition by the precursor alone, or a window's upper end, is therefore no sign that it's stable. In the other limit, if its carbon can also become graphite with no barrier, which may be too easy, the precursor alone first goes on depositing at 625 °C in rev-vdW-DF2. Only bare C atoms and chains become graphite, so any other fragments can jam the face, and delay that by over 100 K. Near or below the simulated amounts of O*, DFT's layers rebuild the face or react, so their saturation is unsure, and a real face may go on reacting."}, {"member": "MoO2Br2", "note": "None up to 923 K in rev-vdW-DF2, r²SCAN+rVV10, optB88-vdW and RPBE. Near or below the simulated amounts of O*, DFT's layers rebuild the face or react, so their saturation is unsure, and a real face may go on reacting."}, {"member": "MoO2Cl2", "note": "None up to 923 K in rev-vdW-DF2, r²SCAN+rVV10, optB88-vdW and RPBE. Near or below the simulated amounts of O*, DFT's layers rebuild the face or react, so their saturation is unsure, and a real face may go on reacting."}, {"member": "MoO2I2", "note": "None up to 923 K in rev-vdW-DF2, r²SCAN+rVV10, optB88-vdW and RPBE. In rev-vdW-DF2 MoO2I2's dose is over 10,000 times its vapour pressure at 50 to 75 °C, so it would probably just condense there. The model doesn't let it, so any growth there may be false. Near or below the simulated amounts of O*, DFT's layers rebuild the face or react, so their saturation is unsure, and a real face may go on reacting."}, {"member": "MoOCl3", "note": "None up to 923 K in rev-vdW-DF2, r²SCAN+rVV10, optB88-vdW and RPBE. MoCl3 or MoCl4 or MoOCl2 leaves as fast as its vapour pressure in the model allows at 50 to 150 and 350 to 375 °C in optB88-vdW. That rate is an upper bound, and the pressure can be several powers of ten off, so any etching, onset or end of growth there is unsure. Near or below the simulated amounts of O*, DFT's layers rebuild the face or react, so their saturation is unsure, and a real face may go on reacting."}, {"member": "MoOCl4", "note": "None up to 923 K in rev-vdW-DF2, r²SCAN+rVV10, optB88-vdW and RPBE. Near or below the simulated amounts of O*, DFT's layers rebuild the face or react, so their saturation is unsure, and a real face may go on reacting."}]}, {"quantity": "the lowest temperature at which the precursor by itself goes on depositing its metal, or a carbide, nitride, oxide or phosphide of it, in K", "methods_and_checks": ["Our own mean-field simulations of thermal ALD on one face of the film, every 25 °C from 50 to 650 °C, with rate constants from plane-wave DFT: rev-vdW-DF2's structures and vibrations, and each functional's single points. Doses are 10 Pa of the precursor for 2 s and 100 Pa of each co-reactant for 10 s. optB88-vdW is close kin to rev-vdW-DF2, and RPBE has no dispersion, which can give a molecule a false barrier to landing. The model has only the film's own surface and buries free carbon only where a quantity says so, so it can miss the decomposition that ends a real window. It assumes that by-products never return, so that an uphill cycle can run, that a dose of Si or B limits itself, and that just one layer of a compound film can react in a cycle, and mixes freely. It also assumes that H and a co-reactant's own species don't crowd the precursor's, though in DFT's layers they do. Many windows rest on that, so a note gives rev-vdW-DF2's value with shared crowding where it differs. Each cycle has its own list of steps, whose choice can change a carbon-bearing precursor's growth hundreds of times, and decide whether there is any. A full layer can jam, since a step's products need their whole size in it, which can give a false lack of growth. Growth can be very sensitive to those sizes: making one residue 7% smaller cut one cycle's a hundredfold, and giving fragments that differ only in H their own sizes, in place of one, moved some onsets by over 200 K, in several functionals alike. Growth counts as the film's where it's near its composition, the precursor doesn't go on depositing with its residues, and no one foreign solid stays favoured, with over one atom a nm² of its foreign elements on the face, through all the doses (in unlimited growth, the precursor's) of the last cycle, or of most of the last ones where they swing. One usually is after some dose, so a real film may be impure. Growth doesn't count as self-limited where a longer dose of the precursor, or of a co-reactant with Al or Zn, was found to raise the deposit steeply, to several layers. All four functionals put every checked deposition from a halide, a carbonyl or RuO4 too far uphill, by about half of its enthalpy's mean size, so a lack of growth, or etching, may be false even where they agree. This model missed our pass mark against published processes (70% of each outcome right, and temperatures within 50 K, better than guessing their median and 75% in order). So did an earlier version, whose cases guided its changes. It ran at its own doses, on flat faces, and is fitted to no case, but wasn't built blind to any. Growth counted, self-limited or not, at any temperature that the paper tried, unless one foreign solid stayed favoured. The figures are rev-vdW-DF2's. Its new cases are too few for a pass. Of 6 processes that grew the metal, it grew it in 3, but all of those are just old cases with one more dose. In 6 that grew an oxide or a nitride, it grew no metal, but nothing else either. For 7 precursors, its temperatures of decomposition were a mean 219 K from the published ones (42% of the absolute temperature; +162 K with its sign), or 120 K (23%; +40 K) if their carbon can become graphite, against 85 K for guessing their median. Many of the published ones are only upper bounds, and one is disputed. On the old cases, which are no test of the changes, it grew the metal in 19 of the 24 that did (RPBE in 4, and rev-vdW-DF2 in 2 if every adsorbate crowds every other), and wrongly in 3 of the 11 that didn't. It was off by 78 K (16%; +58 K) in 18 lowest reported temperatures of growth, against 47 K for guessing, and by 267 K (50%; +255 K) in 8 of decomposition, or 126 K (24%; +37 K) with graphite, against 86 K. Temperatures outside 50 to 650 °C count as those ends, and without graphite 9 of the 15 precursors didn't decompose below 650 °C. Most of the processes that grew the metal burn the ligands of Ru, Rh or Ir, and none confirms the model's growth from a chloride, or of a silicide or an aluminide. The model also missed our pass mark on published processes for Co, Cu, Ni, Pt, W and four nitrides, with no silicide or aluminide among them. They were listed beforehand, but the model was then changed after runs on closely related cycles, and a few weren't calculated. In rev-vdW-DF2 it grew the metal in 13 of 15 that did (7 if every adsorbate crowds every other, and 4 in RPBE), though two of those were only a Cu precursor's own decomposition. The count stayed at 13 until more of nitrogen's steps were added, which made it 14, but that came after these results had been seen, so the gain is no test. It grew the metal in just 2 of 12 more that had been set aside as poorer tests. It grew a conducting nitride in 2 of 10 that did, and only from 450 °C. Of 28 that gave an oxide, another nitride or nothing, it wrongly grew the conductor in 11 (4 with that crowding), and nothing in 14. With O₂ or O₃ as the only co-reactant, all 12 processes of Co, Cu, Ni and W really gave oxides, but it gave the metal in 7. It was off by a mean 122 K (23% of the absolute temperature; +89 K with its sign) in 11 lowest reported temperatures of growth, most of all on the nitrides, against 79 K for guessing their median. In 11 temperatures of decomposition, many only bounds and none on Cu or Ni, it was off by 264 K (51%; +264 K), or 135 K (26%; +84 K) with graphite, against 66 K. Those figures count as 650 °C the 2 that didn't grow below that, and the 7 that didn't decompose (1 with graphite)."], "members": [{"member": "Mo((CH3)3CN)2(N(CH3)2)2", "note": "No temperature can be given in rev-vdW-DF2, r²SCAN+rVV10, optB88-vdW and RPBE. The precursor's carbon has no sink in the model's main runs, so any that stays shuts the face, and limits the growth by assumption. A lack of deposition by the precursor alone, or a window's upper end, is therefore no sign that it's stable. In the other limit, if its carbon can also become graphite with no barrier, which may be too easy, the precursor alone first goes on depositing at 550 °C in rev-vdW-DF2. Only bare C atoms and chains become graphite, so any other fragments can jam the face, and delay that by over 100 K. Near or below the simulated amounts of CN*, DFT's layers rebuild the face or react, so their saturation is unsure, and a real face may go on reacting."}, {"member": "Mo((CH3)3CN)2Cl2", "note": "No temperature can be given in rev-vdW-DF2, r²SCAN+rVV10, optB88-vdW and RPBE. The precursor's carbon has no sink in the model's main runs, so any that stays shuts the face, and limits the growth by assumption. A lack of deposition by the precursor alone, or a window's upper end, is therefore no sign that it's stable. In the other limit, if its carbon can also become graphite with no barrier, which may be too easy, the precursor alone first goes on depositing at 625 °C in rev-vdW-DF2. Only bare C atoms and chains become graphite, so any other fragments can jam the face, and delay that by over 100 K."}, {"member": "Mo(C6H6)(CO)3", "note": "At 350 °C in rev-vdW-DF2 the deposit rises in step with the precursor's dose, though the precursor alone deposits almost nothing. That run has only the shared steps, and may crowd the precursor's own O, N or Si differently, so either result may be false. The precursor's carbon has no sink in the model's main runs, so any that stays shuts the face, and limits the growth by assumption. A lack of deposition by the precursor alone, or a window's upper end, is therefore no sign that it's stable. In the other limit, if its carbon can also become graphite with no barrier, which may be too easy, the precursor alone first goes on depositing at 225 °C in rev-vdW-DF2. Only bare C atoms and chains become graphite, so any other fragments can jam the face, and delay that by over 100 K. Near or below the simulated amounts of O*, DFT's layers rebuild the face or react, so their saturation is unsure, and a real face may go on reacting.", "rev-vdW-DF2": 648.0, "optB88-vdW": 523.0, "RPBE": 398.0}, {"member": "Mo(C6H6)2", "note": "Perhaps lower in RPBE. The precursor's carbon has no sink in the model's main runs, so any that stays shuts the face, and limits the growth by assumption. A lack of deposition by the precursor alone, or a window's upper end, is therefore no sign that it's stable. In the other limit, if its carbon can also become graphite with no barrier, which may be too easy, the precursor alone first goes on depositing at 150 °C in rev-vdW-DF2. Only bare C atoms and chains become graphite, so any other fragments can jam the face, and delay that by over 100 K."}, {"member": "Mo(CH2CHCH2)4", "note": "No temperature can be given in rev-vdW-DF2, r²SCAN+rVV10, optB88-vdW and RPBE. As the precursor lands, a ligand already lets go of much of its hold on the metal, so its binding includes that, and its first barriers aren't those of the whole molecule. Whether a search finds such a form is partly chance, and can make similar precursors' binding differ by over 2 eV. The precursor's carbon has no sink in the model's main runs, so any that stays shuts the face, and limits the growth by assumption. A lack of deposition by the precursor alone, or a window's upper end, is therefore no sign that it's stable. In the other limit, if its carbon can also become graphite with no barrier, which may be too easy, the precursor alone first goes on depositing at 225 °C in rev-vdW-DF2. Only bare C atoms and chains become graphite, so any other fragments can jam the face, and delay that by over 100 K."}, {"member": "Mo(CH2CHCH2)Cp(CO)2", "note": "No temperature can be given in rev-vdW-DF2, r²SCAN+rVV10, optB88-vdW and RPBE. As the precursor lands, a ligand already lets go of much of its hold on the metal, so its binding includes that, and its first barriers aren't those of the whole molecule. Whether a search finds such a form is partly chance, and can make similar precursors' binding differ by over 2 eV. The precursor's carbon has no sink in the model's main runs, so any that stays shuts the face, and limits the growth by assumption. A lack of deposition by the precursor alone, or a window's upper end, is therefore no sign that it's stable. In the other limit, if its carbon can also become graphite with no barrier, which may be too easy, the precursor alone first goes on depositing at 525 °C in rev-vdW-DF2. Only bare C atoms and chains become graphite, so any other fragments can jam the face, and delay that by over 100 K. Near or below the simulated amounts of O*, DFT's layers rebuild the face or react, so their saturation is unsure, and a real face may go on reacting."}, {"member": "Mo(CH2CHCHCH2)3", "note": "No temperature can be given in rev-vdW-DF2, r²SCAN+rVV10, optB88-vdW and RPBE. As the precursor lands, a ligand already lets go of much of its hold on the metal, so its binding includes that, and its first barriers aren't those of the whole molecule. Whether a search finds such a form is partly chance, and can make similar precursors' binding differ by over 2 eV. The precursor's carbon has no sink in the model's main runs, so any that stays shuts the face, and limits the growth by assumption. A lack of deposition by the precursor alone, or a window's upper end, is therefore no sign that it's stable. In the other limit, if its carbon can also become graphite with no barrier, which may be too easy, the precursor alone first goes on depositing at 125 °C in rev-vdW-DF2. Only bare C atoms and chains become graphite, so any other fragments can jam the face, and delay that by over 100 K."}, {"member": "Mo(CO)6", "note": "Perhaps lower in RPBE. The precursor's carbon has no sink in the model's main runs, so any that stays shuts the face, and limits the growth by assumption. A lack of deposition by the precursor alone, or a window's upper end, is therefore no sign that it's stable. In the other limit, if its carbon can also become graphite with no barrier, which may be too easy, the precursor alone first goes on depositing at 125 °C in rev-vdW-DF2. Only bare C atoms and chains become graphite, so any other fragments can jam the face, and delay that by over 100 K. Near or below the simulated amounts of O*, DFT's layers rebuild the face or react, so their saturation is unsure, and a real face may go on reacting.", "rev-vdW-DF2": 398.0, "r²SCAN+rVV10": 423.0, "optB88-vdW": 398.0}, {"member": "Mo(N(CH3)2)4", "note": "No temperature can be given in rev-vdW-DF2, r²SCAN+rVV10, optB88-vdW and RPBE. The precursor's carbon has no sink in the model's main runs, so any that stays shuts the face, and limits the growth by assumption. A lack of deposition by the precursor alone, or a window's upper end, is therefore no sign that it's stable. In the other limit, if its carbon can also become graphite with no barrier, which may be too easy, the precursor alone first goes on depositing at 525 °C in rev-vdW-DF2. Only bare C atoms and chains become graphite, so any other fragments can jam the face, and delay that by over 100 K. Near or below the simulated amounts of CN*, DFT's layers rebuild the face or react, so their saturation is unsure, and a real face may go on reacting."}, {"member": "Mo(PF3)6", "note": "None up to 923 K in rev-vdW-DF2, r²SCAN+rVV10, optB88-vdW and RPBE."}, {"member": "Mo(PhEt)2", "note": "No temperature can be given in r²SCAN+rVV10 and RPBE. The precursor's carbon has no sink in the model's main runs, so any that stays shuts the face, and limits the growth by assumption. A lack of deposition by the precursor alone, or a window's upper end, is therefore no sign that it's stable. In the other limit, if its carbon can also become graphite with no barrier, which may be too easy, the precursor alone first goes on depositing at 200 °C in rev-vdW-DF2. Only bare C atoms and chains become graphite, so any other fragments can jam the face, and delay that by over 100 K.", "rev-vdW-DF2": 923.0, "optB88-vdW": 898.0}, {"member": "Mo(PhMe)2", "note": "No temperature can be given in rev-vdW-DF2, r²SCAN+rVV10, optB88-vdW and RPBE. Its outcome depends on steps whose tops weren't found. The precursor's carbon has no sink in the model's main runs, so any that stays shuts the face, and limits the growth by assumption. A lack of deposition by the precursor alone, or a window's upper end, is therefore no sign that it's stable. In the other limit, if its carbon can also become graphite with no barrier, which may be too easy, the precursor alone first goes on depositing at 100 °C in rev-vdW-DF2. Only bare C atoms and chains become graphite, so any other fragments can jam the face, and delay that by over 100 K."}, {"member": "Mo(acac)3", "note": "No temperature can be given in rev-vdW-DF2, r²SCAN+rVV10, optB88-vdW and RPBE. As the precursor lands, a ligand already lets go of much of its hold on the metal, so its binding includes that, and its first barriers aren't those of the whole molecule. Whether a search finds such a form is partly chance, and can make similar precursors' binding differ by over 2 eV. The precursor's carbon has no sink in the model's main runs, so any that stays shuts the face, and limits the growth by assumption. A lack of deposition by the precursor alone, or a window's upper end, is therefore no sign that it's stable. In the other limit, if its carbon can also become graphite with no barrier, which may be too easy, the precursor alone first goes on depositing at 625 °C in rev-vdW-DF2. Only bare C atoms and chains become graphite, so any other fragments can jam the face, and delay that by over 100 K. Near or below the simulated amounts of O*, DFT's layers rebuild the face or react, so their saturation is unsure, and a real face may go on reacting."}, {"member": "MoBr4", "note": "None up to 923 K in RPBE.", "rev-vdW-DF2": 723.0, "r²SCAN+rVV10": 823.0, "optB88-vdW": 748.0}, {"member": "MoCl4", "note": "None up to 923 K in rev-vdW-DF2, r²SCAN+rVV10, optB88-vdW and RPBE."}, {"member": "MoCl5", "note": "None up to 923 K in rev-vdW-DF2, r²SCAN+rVV10, optB88-vdW and RPBE. MoCl4 leaves as fast as its vapour pressure in the model allows at 50 °C in optB88-vdW. That rate is an upper bound, and the pressure can be several powers of ten off, so any etching, onset or end of growth there is unsure."}, {"member": "MoCp(CO)2(NO)", "note": "No temperature can be given in rev-vdW-DF2, r²SCAN+rVV10, optB88-vdW and RPBE. The precursor's carbon has no sink in the model's main runs, so any that stays shuts the face, and limits the growth by assumption. A lack of deposition by the precursor alone, or a window's upper end, is therefore no sign that it's stable. In the other limit, if its carbon can also become graphite with no barrier, which may be too easy, the precursor alone first goes on depositing at 575 °C in rev-vdW-DF2. Only bare C atoms and chains become graphite, so any other fragments can jam the face, and delay that by over 100 K. Near or below the simulated amounts of O*, DFT's layers rebuild the face or react, so their saturation is unsure, and a real face may go on reacting."}, {"member": "MoCp2Cl2", "note": "No temperature can be given in rev-vdW-DF2, r²SCAN+rVV10, optB88-vdW and RPBE. As the precursor lands, a ligand already lets go of much of its hold on the metal, so its binding includes that, and its first barriers aren't those of the whole molecule. Whether a search finds such a form is partly chance, and can make similar precursors' binding differ by over 2 eV. The precursor's carbon has no sink in the model's main runs, so any that stays shuts the face, and limits the growth by assumption. A lack of deposition by the precursor alone, or a window's upper end, is therefore no sign that it's stable. In the other limit, if its carbon can also become graphite with no barrier, which may be too easy, the precursor alone first goes on depositing at 400 °C in rev-vdW-DF2. Only bare C atoms and chains become graphite, so any other fragments can jam the face, and delay that by over 100 K."}, {"member": "MoH2(EtCp)2", "note": "No temperature can be given in rev-vdW-DF2, r²SCAN+rVV10 and optB88-vdW. As the precursor lands, a ligand already lets go of much of its hold on the metal, so its binding includes that, and its first barriers aren't those of the whole molecule. Whether a search finds such a form is partly chance, and can make similar precursors' binding differ by over 2 eV. The precursor's carbon has no sink in the model's main runs, so any that stays shuts the face, and limits the growth by assumption. A lack of deposition by the precursor alone, or a window's upper end, is therefore no sign that it's stable. In the other limit, if its carbon can also become graphite with no barrier, which may be too easy, the precursor alone first goes on depositing at 200 °C in rev-vdW-DF2. Only bare C atoms and chains become graphite, so any other fragments can jam the face, and delay that by over 100 K.", "RPBE": 398.0}, {"member": "MoH2Cp2", "note": "No temperature can be given in rev-vdW-DF2, r²SCAN+rVV10, optB88-vdW and RPBE. As the precursor lands, a ligand already lets go of much of its hold on the metal, so its binding includes that, and its first barriers aren't those of the whole molecule. Whether a search finds such a form is partly chance, and can make similar precursors' binding differ by over 2 eV. The precursor's carbon has no sink in the model's main runs, so any that stays shuts the face, and limits the growth by assumption. A lack of deposition by the precursor alone, or a window's upper end, is therefore no sign that it's stable. In the other limit, if its carbon can also become graphite with no barrier, which may be too easy, the precursor alone first goes on depositing at 75 °C in rev-vdW-DF2. Only bare C atoms and chains become graphite, so any other fragments can jam the face, and delay that by over 100 K."}, {"member": "MoHCp(CO)3", "note": "No temperature can be given in rev-vdW-DF2, r²SCAN+rVV10 and optB88-vdW. The precursor's carbon has no sink in the model's main runs, so any that stays shuts the face, and limits the growth by assumption. A lack of deposition by the precursor alone, or a window's upper end, is therefore no sign that it's stable. In the other limit, if its carbon can also become graphite with no barrier, which may be too easy, the precursor alone first goes on depositing at 250 °C in rev-vdW-DF2. Only bare C atoms and chains become graphite, so any other fragments can jam the face, and delay that by over 100 K. Near or below the simulated amounts of O*, DFT's layers rebuild the face or react, so their saturation is unsure, and a real face may go on reacting.", "RPBE": 523.0}, {"member": "MoI4", "note": "MoI3 leaves as fast as its vapour pressure in the model allows at 400 to 425 °C in rev-vdW-DF2; 425 to 525 °C in r²SCAN+rVV10; 425 to 450 °C in optB88-vdW. That rate is an upper bound, and the pressure can be several powers of ten off, so any etching, onset or end of growth there is unsure. In rev-vdW-DF2 MoI4's dose is over 10,000 times its vapour pressure at 50 to 75 °C, so it would probably just condense there. The model doesn't let it, so any growth there may be false.", "rev-vdW-DF2": 523.0, "optB88-vdW": 548.0, "RPBE": 448.0}, {"member": "MoO2(acac)2", "note": "No temperature can be given in rev-vdW-DF2, r²SCAN+rVV10, optB88-vdW and RPBE. The precursor's carbon has no sink in the model's main runs, so any that stays shuts the face, and limits the growth by assumption. A lack of deposition by the precursor alone, or a window's upper end, is therefore no sign that it's stable. In the other limit, if its carbon can also become graphite with no barrier, which may be too easy, the precursor alone first goes on depositing at 625 °C in rev-vdW-DF2. Only bare C atoms and chains become graphite, so any other fragments can jam the face, and delay that by over 100 K. Near or below the simulated amounts of O*, DFT's layers rebuild the face or react, so their saturation is unsure, and a real face may go on reacting."}, {"member": "MoO2Br2", "note": "None up to 923 K in rev-vdW-DF2, r²SCAN+rVV10, optB88-vdW and RPBE. Near or below the simulated amounts of O*, DFT's layers rebuild the face or react, so their saturation is unsure, and a real face may go on reacting."}, {"member": "MoO2Cl2", "note": "None up to 923 K in rev-vdW-DF2, r²SCAN+rVV10, optB88-vdW and RPBE. Near or below the simulated amounts of O*, DFT's layers rebuild the face or react, so their saturation is unsure, and a real face may go on reacting."}, {"member": "MoO2I2", "note": "None up to 923 K in rev-vdW-DF2, r²SCAN+rVV10, optB88-vdW and RPBE. In rev-vdW-DF2 MoO2I2's dose is over 10,000 times its vapour pressure at 50 to 75 °C, so it would probably just condense there. The model doesn't let it, so any growth there may be false. Near or below the simulated amounts of O*, DFT's layers rebuild the face or react, so their saturation is unsure, and a real face may go on reacting."}, {"member": "MoOCl3", "note": "None up to 923 K in r²SCAN+rVV10, optB88-vdW and RPBE. MoCl3 or MoCl4 or MoOCl2 leaves as fast as its vapour pressure in the model allows at 50 to 150 and 350 to 375 °C in optB88-vdW. That rate is an upper bound, and the pressure can be several powers of ten off, so any etching, onset or end of growth there is unsure. Near or below the simulated amounts of O*, DFT's layers rebuild the face or react, so their saturation is unsure, and a real face may go on reacting.", "rev-vdW-DF2": 648.0}, {"member": "MoOCl4", "note": "None up to 923 K in rev-vdW-DF2, r²SCAN+rVV10, optB88-vdW and RPBE. Near or below the simulated amounts of O*, DFT's layers rebuild the face or react, so their saturation is unsure, and a real face may go on reacting."}]}, {"quantity": "the lowest temperature at which one dose of the precursor by itself leaves a C atom a nm² in broken ligands, in K", "methods_and_checks": ["Our own mean-field simulations of thermal ALD on one face of the film, every 25 °C from 50 to 650 °C, with rate constants from plane-wave DFT: rev-vdW-DF2's structures and vibrations, and each functional's single points. Doses are 10 Pa of the precursor for 2 s and 100 Pa of each co-reactant for 10 s. optB88-vdW is close kin to rev-vdW-DF2, and RPBE has no dispersion, which can give a molecule a false barrier to landing. The model has only the film's own surface and buries free carbon only where a quantity says so, so it can miss the decomposition that ends a real window. It assumes that by-products never return, so that an uphill cycle can run, that a dose of Si or B limits itself, and that just one layer of a compound film can react in a cycle, and mixes freely. It also assumes that H and a co-reactant's own species don't crowd the precursor's, though in DFT's layers they do. Many windows rest on that, so a note gives rev-vdW-DF2's value with shared crowding where it differs. Each cycle has its own list of steps, whose choice can change a carbon-bearing precursor's growth hundreds of times, and decide whether there is any. A full layer can jam, since a step's products need their whole size in it, which can give a false lack of growth. Growth can be very sensitive to those sizes: making one residue 7% smaller cut one cycle's a hundredfold, and giving fragments that differ only in H their own sizes, in place of one, moved some onsets by over 200 K, in several functionals alike. Growth counts as the film's where it's near its composition, the precursor doesn't go on depositing with its residues, and no one foreign solid stays favoured, with over one atom a nm² of its foreign elements on the face, through all the doses (in unlimited growth, the precursor's) of the last cycle, or of most of the last ones where they swing. One usually is after some dose, so a real film may be impure. Growth doesn't count as self-limited where a longer dose of the precursor, or of a co-reactant with Al or Zn, was found to raise the deposit steeply, to several layers. All four functionals put every checked deposition from a halide, a carbonyl or RuO4 too far uphill, by about half of its enthalpy's mean size, so a lack of growth, or etching, may be false even where they agree. This model missed our pass mark against published processes (70% of each outcome right, and temperatures within 50 K, better than guessing their median and 75% in order). So did an earlier version, whose cases guided its changes. It ran at its own doses, on flat faces, and is fitted to no case, but wasn't built blind to any. Growth counted, self-limited or not, at any temperature that the paper tried, unless one foreign solid stayed favoured. The figures are rev-vdW-DF2's. Its new cases are too few for a pass. Of 6 processes that grew the metal, it grew it in 3, but all of those are just old cases with one more dose. In 6 that grew an oxide or a nitride, it grew no metal, but nothing else either. For 7 precursors, its temperatures of decomposition were a mean 219 K from the published ones (42% of the absolute temperature; +162 K with its sign), or 120 K (23%; +40 K) if their carbon can become graphite, against 85 K for guessing their median. Many of the published ones are only upper bounds, and one is disputed. On the old cases, which are no test of the changes, it grew the metal in 19 of the 24 that did (RPBE in 4, and rev-vdW-DF2 in 2 if every adsorbate crowds every other), and wrongly in 3 of the 11 that didn't. It was off by 78 K (16%; +58 K) in 18 lowest reported temperatures of growth, against 47 K for guessing, and by 267 K (50%; +255 K) in 8 of decomposition, or 126 K (24%; +37 K) with graphite, against 86 K. Temperatures outside 50 to 650 °C count as those ends, and without graphite 9 of the 15 precursors didn't decompose below 650 °C. Most of the processes that grew the metal burn the ligands of Ru, Rh or Ir, and none confirms the model's growth from a chloride, or of a silicide or an aluminide. The model also missed our pass mark on published processes for Co, Cu, Ni, Pt, W and four nitrides, with no silicide or aluminide among them. They were listed beforehand, but the model was then changed after runs on closely related cycles, and a few weren't calculated. In rev-vdW-DF2 it grew the metal in 13 of 15 that did (7 if every adsorbate crowds every other, and 4 in RPBE), though two of those were only a Cu precursor's own decomposition. The count stayed at 13 until more of nitrogen's steps were added, which made it 14, but that came after these results had been seen, so the gain is no test. It grew the metal in just 2 of 12 more that had been set aside as poorer tests. It grew a conducting nitride in 2 of 10 that did, and only from 450 °C. Of 28 that gave an oxide, another nitride or nothing, it wrongly grew the conductor in 11 (4 with that crowding), and nothing in 14. With O₂ or O₃ as the only co-reactant, all 12 processes of Co, Cu, Ni and W really gave oxides, but it gave the metal in 7. It was off by a mean 122 K (23% of the absolute temperature; +89 K with its sign) in 11 lowest reported temperatures of growth, most of all on the nitrides, against 79 K for guessing their median. In 11 temperatures of decomposition, many only bounds and none on Cu or Ni, it was off by 264 K (51%; +264 K), or 135 K (26%; +84 K) with graphite, against 66 K. Those figures count as 650 °C the 2 that didn't grow below that, and the 7 that didn't decompose (1 with graphite)."], "members": [{"member": "Mo((CH3)3CN)2(N(CH3)2)2", "note": "None up to 923 K in RPBE. Perhaps lower in rev-vdW-DF2, r²SCAN+rVV10 and optB88-vdW. The precursor's carbon has no sink in the model's main runs, so any that stays shuts the face, and limits the growth by assumption. A lack of deposition by the precursor alone, or a window's upper end, is therefore no sign that it's stable. In the other limit, if its carbon can also become graphite with no barrier, which may be too easy, the precursor alone first goes on depositing at 550 °C in rev-vdW-DF2. Only bare C atoms and chains become graphite, so any other fragments can jam the face, and delay that by over 100 K. Near or below the simulated amounts of CN*, DFT's layers rebuild the face or react, so their saturation is unsure, and a real face may go on reacting."}, {"member": "Mo((CH3)3CN)2Cl2", "note": "Perhaps lower in rev-vdW-DF2, r²SCAN+rVV10, optB88-vdW and RPBE. The precursor's carbon has no sink in the model's main runs, so any that stays shuts the face, and limits the growth by assumption. A lack of deposition by the precursor alone, or a window's upper end, is therefore no sign that it's stable. In the other limit, if its carbon can also become graphite with no barrier, which may be too easy, the precursor alone first goes on depositing at 625 °C in rev-vdW-DF2. Only bare C atoms and chains become graphite, so any other fragments can jam the face, and delay that by over 100 K."}, {"member": "Mo(C6H6)(CO)3", "note": "At 350 °C in rev-vdW-DF2 the deposit rises in step with the precursor's dose, though the precursor alone deposits almost nothing. That run has only the shared steps, and may crowd the precursor's own O, N or Si differently, so either result may be false. The precursor's carbon has no sink in the model's main runs, so any that stays shuts the face, and limits the growth by assumption. A lack of deposition by the precursor alone, or a window's upper end, is therefore no sign that it's stable. In the other limit, if its carbon can also become graphite with no barrier, which may be too easy, the precursor alone first goes on depositing at 225 °C in rev-vdW-DF2. Only bare C atoms and chains become graphite, so any other fragments can jam the face, and delay that by over 100 K. Near or below the simulated amounts of O*, DFT's layers rebuild the face or react, so their saturation is unsure, and a real face may go on reacting.", "rev-vdW-DF2": 473.0, "r²SCAN+rVV10": 498.0, "optB88-vdW": 473.0, "RPBE": 373.0}, {"member": "Mo(C6H6)2", "note": "Perhaps lower in rev-vdW-DF2, r²SCAN+rVV10, optB88-vdW and RPBE. The precursor's carbon has no sink in the model's main runs, so any that stays shuts the face, and limits the growth by assumption. A lack of deposition by the precursor alone, or a window's upper end, is therefore no sign that it's stable. In the other limit, if its carbon can also become graphite with no barrier, which may be too easy, the precursor alone first goes on depositing at 150 °C in rev-vdW-DF2. Only bare C atoms and chains become graphite, so any other fragments can jam the face, and delay that by over 100 K."}, {"member": "Mo(CH2CHCH2)4", "note": "Perhaps lower in rev-vdW-DF2, r²SCAN+rVV10, optB88-vdW and RPBE. As the precursor lands, a ligand already lets go of much of its hold on the metal, so its binding includes that, and its first barriers aren't those of the whole molecule. Whether a search finds such a form is partly chance, and can make similar precursors' binding differ by over 2 eV. The precursor's carbon has no sink in the model's main runs, so any that stays shuts the face, and limits the growth by assumption. A lack of deposition by the precursor alone, or a window's upper end, is therefore no sign that it's stable. In the other limit, if its carbon can also become graphite with no barrier, which may be too easy, the precursor alone first goes on depositing at 225 °C in rev-vdW-DF2. Only bare C atoms and chains become graphite, so any other fragments can jam the face, and delay that by over 100 K."}, {"member": "Mo(CH2CHCH2)Cp(CO)2", "note": "Perhaps lower in rev-vdW-DF2, r²SCAN+rVV10, optB88-vdW and RPBE. As the precursor lands, a ligand already lets go of much of its hold on the metal, so its binding includes that, and its first barriers aren't those of the whole molecule. Whether a search finds such a form is partly chance, and can make similar precursors' binding differ by over 2 eV. The precursor's carbon has no sink in the model's main runs, so any that stays shuts the face, and limits the growth by assumption. A lack of deposition by the precursor alone, or a window's upper end, is therefore no sign that it's stable. In the other limit, if its carbon can also become graphite with no barrier, which may be too easy, the precursor alone first goes on depositing at 525 °C in rev-vdW-DF2. Only bare C atoms and chains become graphite, so any other fragments can jam the face, and delay that by over 100 K. Near or below the simulated amounts of O*, DFT's layers rebuild the face or react, so their saturation is unsure, and a real face may go on reacting."}, {"member": "Mo(CH2CHCHCH2)3", "note": "Perhaps lower in rev-vdW-DF2, r²SCAN+rVV10, optB88-vdW and RPBE. As the precursor lands, a ligand already lets go of much of its hold on the metal, so its binding includes that, and its first barriers aren't those of the whole molecule. Whether a search finds such a form is partly chance, and can make similar precursors' binding differ by over 2 eV. The precursor's carbon has no sink in the model's main runs, so any that stays shuts the face, and limits the growth by assumption. A lack of deposition by the precursor alone, or a window's upper end, is therefore no sign that it's stable. In the other limit, if its carbon can also become graphite with no barrier, which may be too easy, the precursor alone first goes on depositing at 125 °C in rev-vdW-DF2. Only bare C atoms and chains become graphite, so any other fragments can jam the face, and delay that by over 100 K."}, {"member": "Mo(CO)6", "note": "The precursor's carbon has no sink in the model's main runs, so any that stays shuts the face, and limits the growth by assumption. A lack of deposition by the precursor alone, or a window's upper end, is therefore no sign that it's stable. In the other limit, if its carbon can also become graphite with no barrier, which may be too easy, the precursor alone first goes on depositing at 125 °C in rev-vdW-DF2. Only bare C atoms and chains become graphite, so any other fragments can jam the face, and delay that by over 100 K. Near or below the simulated amounts of O*, DFT's layers rebuild the face or react, so their saturation is unsure, and a real face may go on reacting.", "rev-vdW-DF2": 473.0, "r²SCAN+rVV10": 523.0, "optB88-vdW": 448.0, "RPBE": 398.0}, {"member": "Mo(N(CH3)2)4", "note": "Perhaps lower in rev-vdW-DF2, r²SCAN+rVV10, optB88-vdW and RPBE. The precursor's carbon has no sink in the model's main runs, so any that stays shuts the face, and limits the growth by assumption. A lack of deposition by the precursor alone, or a window's upper end, is therefore no sign that it's stable. In the other limit, if its carbon can also become graphite with no barrier, which may be too easy, the precursor alone first goes on depositing at 525 °C in rev-vdW-DF2. Only bare C atoms and chains become graphite, so any other fragments can jam the face, and delay that by over 100 K. Near or below the simulated amounts of CN*, DFT's layers rebuild the face or react, so their saturation is unsure, and a real face may go on reacting."}, {"member": "Mo(PhEt)2", "note": "None up to 923 K in RPBE. Perhaps lower in rev-vdW-DF2, r²SCAN+rVV10 and optB88-vdW. The precursor's carbon has no sink in the model's main runs, so any that stays shuts the face, and limits the growth by assumption. A lack of deposition by the precursor alone, or a window's upper end, is therefore no sign that it's stable. In the other limit, if its carbon can also become graphite with no barrier, which may be too easy, the precursor alone first goes on depositing at 200 °C in rev-vdW-DF2. Only bare C atoms and chains become graphite, so any other fragments can jam the face, and delay that by over 100 K."}, {"member": "Mo(PhMe)2", "note": "None up to 923 K in RPBE. Perhaps lower in rev-vdW-DF2, r²SCAN+rVV10 and optB88-vdW. Its outcome depends on steps whose tops weren't found. The precursor's carbon has no sink in the model's main runs, so any that stays shuts the face, and limits the growth by assumption. A lack of deposition by the precursor alone, or a window's upper end, is therefore no sign that it's stable. In the other limit, if its carbon can also become graphite with no barrier, which may be too easy, the precursor alone first goes on depositing at 100 °C in rev-vdW-DF2. Only bare C atoms and chains become graphite, so any other fragments can jam the face, and delay that by over 100 K."}, {"member": "Mo(acac)3", "note": "Perhaps lower in RPBE. With shared crowding, 373 K. As the precursor lands, a ligand already lets go of much of its hold on the metal, so its binding includes that, and its first barriers aren't those of the whole molecule. Whether a search finds such a form is partly chance, and can make similar precursors' binding differ by over 2 eV. The precursor's carbon has no sink in the model's main runs, so any that stays shuts the face, and limits the growth by assumption. A lack of deposition by the precursor alone, or a window's upper end, is therefore no sign that it's stable. In the other limit, if its carbon can also become graphite with no barrier, which may be too easy, the precursor alone first goes on depositing at 625 °C in rev-vdW-DF2. Only bare C atoms and chains become graphite, so any other fragments can jam the face, and delay that by over 100 K. Near or below the simulated amounts of O*, DFT's layers rebuild the face or react, so their saturation is unsure, and a real face may go on reacting.", "rev-vdW-DF2": 348.0, "r²SCAN+rVV10": 423.0, "optB88-vdW": 348.0}, {"member": "MoCp(CO)2(NO)", "note": "The precursor's carbon has no sink in the model's main runs, so any that stays shuts the face, and limits the growth by assumption. A lack of deposition by the precursor alone, or a window's upper end, is therefore no sign that it's stable. In the other limit, if its carbon can also become graphite with no barrier, which may be too easy, the precursor alone first goes on depositing at 575 °C in rev-vdW-DF2. Only bare C atoms and chains become graphite, so any other fragments can jam the face, and delay that by over 100 K. Near or below the simulated amounts of O*, DFT's layers rebuild the face or react, so their saturation is unsure, and a real face may go on reacting.", "rev-vdW-DF2": 673.0, "r²SCAN+rVV10": 723.0, "optB88-vdW": 698.0, "RPBE": 648.0}, {"member": "MoCp2Cl2", "note": "Perhaps lower in rev-vdW-DF2, r²SCAN+rVV10, optB88-vdW and RPBE. As the precursor lands, a ligand already lets go of much of its hold on the metal, so its binding includes that, and its first barriers aren't those of the whole molecule. Whether a search finds such a form is partly chance, and can make similar precursors' binding differ by over 2 eV. The precursor's carbon has no sink in the model's main runs, so any that stays shuts the face, and limits the growth by assumption. A lack of deposition by the precursor alone, or a window's upper end, is therefore no sign that it's stable. In the other limit, if its carbon can also become graphite with no barrier, which may be too easy, the precursor alone first goes on depositing at 400 °C in rev-vdW-DF2. Only bare C atoms and chains become graphite, so any other fragments can jam the face, and delay that by over 100 K."}, {"member": "MoH2(EtCp)2", "note": "Perhaps lower in rev-vdW-DF2, r²SCAN+rVV10, optB88-vdW and RPBE. As the precursor lands, a ligand already lets go of much of its hold on the metal, so its binding includes that, and its first barriers aren't those of the whole molecule. Whether a search finds such a form is partly chance, and can make similar precursors' binding differ by over 2 eV. The precursor's carbon has no sink in the model's main runs, so any that stays shuts the face, and limits the growth by assumption. A lack of deposition by the precursor alone, or a window's upper end, is therefore no sign that it's stable. In the other limit, if its carbon can also become graphite with no barrier, which may be too easy, the precursor alone first goes on depositing at 200 °C in rev-vdW-DF2. Only bare C atoms and chains become graphite, so any other fragments can jam the face, and delay that by over 100 K."}, {"member": "MoH2Cp2", "note": "Perhaps lower in rev-vdW-DF2, r²SCAN+rVV10, optB88-vdW and RPBE. As the precursor lands, a ligand already lets go of much of its hold on the metal, so its binding includes that, and its first barriers aren't those of the whole molecule. Whether a search finds such a form is partly chance, and can make similar precursors' binding differ by over 2 eV. The precursor's carbon has no sink in the model's main runs, so any that stays shuts the face, and limits the growth by assumption. A lack of deposition by the precursor alone, or a window's upper end, is therefore no sign that it's stable. In the other limit, if its carbon can also become graphite with no barrier, which may be too easy, the precursor alone first goes on depositing at 75 °C in rev-vdW-DF2. Only bare C atoms and chains become graphite, so any other fragments can jam the face, and delay that by over 100 K."}, {"member": "MoHCp(CO)3", "note": "With shared crowding, 473 K. The precursor's carbon has no sink in the model's main runs, so any that stays shuts the face, and limits the growth by assumption. A lack of deposition by the precursor alone, or a window's upper end, is therefore no sign that it's stable. In the other limit, if its carbon can also become graphite with no barrier, which may be too easy, the precursor alone first goes on depositing at 250 °C in rev-vdW-DF2. Only bare C atoms and chains become graphite, so any other fragments can jam the face, and delay that by over 100 K. Near or below the simulated amounts of O*, DFT's layers rebuild the face or react, so their saturation is unsure, and a real face may go on reacting.", "rev-vdW-DF2": 523.0, "r²SCAN+rVV10": 548.0, "optB88-vdW": 498.0, "RPBE": 448.0}, {"member": "MoO2(acac)2", "note": "Perhaps lower in rev-vdW-DF2, r²SCAN+rVV10, optB88-vdW and RPBE. The precursor's carbon has no sink in the model's main runs, so any that stays shuts the face, and limits the growth by assumption. A lack of deposition by the precursor alone, or a window's upper end, is therefore no sign that it's stable. In the other limit, if its carbon can also become graphite with no barrier, which may be too easy, the precursor alone first goes on depositing at 625 °C in rev-vdW-DF2. Only bare C atoms and chains become graphite, so any other fragments can jam the face, and delay that by over 100 K. Near or below the simulated amounts of O*, DFT's layers rebuild the face or react, so their saturation is unsure, and a real face may go on reacting."}]}, {"quantity": "the lowest temperature at which the precursor by itself goes on depositing if its carbon can also become graphite with no barrier, in K", "methods_and_checks": ["Our own mean-field simulations of thermal ALD on one face of the film, every 25 °C from 50 to 650 °C, with rate constants from plane-wave DFT: rev-vdW-DF2's structures and vibrations, and each functional's single points. Doses are 10 Pa of the precursor for 2 s and 100 Pa of each co-reactant for 10 s. optB88-vdW is close kin to rev-vdW-DF2, and RPBE has no dispersion, which can give a molecule a false barrier to landing. The model has only the film's own surface and buries free carbon only where a quantity says so, so it can miss the decomposition that ends a real window. It assumes that by-products never return, so that an uphill cycle can run, that a dose of Si or B limits itself, and that just one layer of a compound film can react in a cycle, and mixes freely. It also assumes that H and a co-reactant's own species don't crowd the precursor's, though in DFT's layers they do. Many windows rest on that, so a note gives rev-vdW-DF2's value with shared crowding where it differs. Each cycle has its own list of steps, whose choice can change a carbon-bearing precursor's growth hundreds of times, and decide whether there is any. A full layer can jam, since a step's products need their whole size in it, which can give a false lack of growth. Growth can be very sensitive to those sizes: making one residue 7% smaller cut one cycle's a hundredfold, and giving fragments that differ only in H their own sizes, in place of one, moved some onsets by over 200 K, in several functionals alike. Growth counts as the film's where it's near its composition, the precursor doesn't go on depositing with its residues, and no one foreign solid stays favoured, with over one atom a nm² of its foreign elements on the face, through all the doses (in unlimited growth, the precursor's) of the last cycle, or of most of the last ones where they swing. One usually is after some dose, so a real film may be impure. Growth doesn't count as self-limited where a longer dose of the precursor, or of a co-reactant with Al or Zn, was found to raise the deposit steeply, to several layers. All four functionals put every checked deposition from a halide, a carbonyl or RuO4 too far uphill, by about half of its enthalpy's mean size, so a lack of growth, or etching, may be false even where they agree. This model missed our pass mark against published processes (70% of each outcome right, and temperatures within 50 K, better than guessing their median and 75% in order). So did an earlier version, whose cases guided its changes. It ran at its own doses, on flat faces, and is fitted to no case, but wasn't built blind to any. Growth counted, self-limited or not, at any temperature that the paper tried, unless one foreign solid stayed favoured. The figures are rev-vdW-DF2's. Its new cases are too few for a pass. Of 6 processes that grew the metal, it grew it in 3, but all of those are just old cases with one more dose. In 6 that grew an oxide or a nitride, it grew no metal, but nothing else either. For 7 precursors, its temperatures of decomposition were a mean 219 K from the published ones (42% of the absolute temperature; +162 K with its sign), or 120 K (23%; +40 K) if their carbon can become graphite, against 85 K for guessing their median. Many of the published ones are only upper bounds, and one is disputed. On the old cases, which are no test of the changes, it grew the metal in 19 of the 24 that did (RPBE in 4, and rev-vdW-DF2 in 2 if every adsorbate crowds every other), and wrongly in 3 of the 11 that didn't. It was off by 78 K (16%; +58 K) in 18 lowest reported temperatures of growth, against 47 K for guessing, and by 267 K (50%; +255 K) in 8 of decomposition, or 126 K (24%; +37 K) with graphite, against 86 K. Temperatures outside 50 to 650 °C count as those ends, and without graphite 9 of the 15 precursors didn't decompose below 650 °C. Most of the processes that grew the metal burn the ligands of Ru, Rh or Ir, and none confirms the model's growth from a chloride, or of a silicide or an aluminide. The model also missed our pass mark on published processes for Co, Cu, Ni, Pt, W and four nitrides, with no silicide or aluminide among them. They were listed beforehand, but the model was then changed after runs on closely related cycles, and a few weren't calculated. In rev-vdW-DF2 it grew the metal in 13 of 15 that did (7 if every adsorbate crowds every other, and 4 in RPBE), though two of those were only a Cu precursor's own decomposition. The count stayed at 13 until more of nitrogen's steps were added, which made it 14, but that came after these results had been seen, so the gain is no test. It grew the metal in just 2 of 12 more that had been set aside as poorer tests. It grew a conducting nitride in 2 of 10 that did, and only from 450 °C. Of 28 that gave an oxide, another nitride or nothing, it wrongly grew the conductor in 11 (4 with that crowding), and nothing in 14. With O₂ or O₃ as the only co-reactant, all 12 processes of Co, Cu, Ni and W really gave oxides, but it gave the metal in 7. It was off by a mean 122 K (23% of the absolute temperature; +89 K with its sign) in 11 lowest reported temperatures of growth, most of all on the nitrides, against 79 K for guessing their median. In 11 temperatures of decomposition, many only bounds and none on Cu or Ni, it was off by 264 K (51%; +264 K), or 135 K (26%; +84 K) with graphite, against 66 K. Those figures count as 650 °C the 2 that didn't grow below that, and the 7 that didn't decompose (1 with graphite)."], "members": [{"member": "Mo((CH3)3CN)2(N(CH3)2)2", "note": "No temperature can be given in RPBE. The precursor's carbon has no sink in the model's main runs, so any that stays shuts the face, and limits the growth by assumption. A lack of deposition by the precursor alone, or a window's upper end, is therefore no sign that it's stable. In the other limit, if its carbon can also become graphite with no barrier, which may be too easy, the precursor alone first goes on depositing at 550 °C in rev-vdW-DF2. Only bare C atoms and chains become graphite, so any other fragments can jam the face, and delay that by over 100 K. Near or below the simulated amounts of CN*, DFT's layers rebuild the face or react, so their saturation is unsure, and a real face may go on reacting.", "rev-vdW-DF2": 823.0, "r²SCAN+rVV10": 873.0, "optB88-vdW": 823.0}, {"member": "Mo((CH3)3CN)2Cl2", "note": "No temperature can be given in RPBE. With shared crowding, none. The precursor's carbon has no sink in the model's main runs, so any that stays shuts the face, and limits the growth by assumption. A lack of deposition by the precursor alone, or a window's upper end, is therefore no sign that it's stable. In the other limit, if its carbon can also become graphite with no barrier, which may be too easy, the precursor alone first goes on depositing at 625 °C in rev-vdW-DF2. Only bare C atoms and chains become graphite, so any other fragments can jam the face, and delay that by over 100 K.", "rev-vdW-DF2": 898.0, "r²SCAN+rVV10": 873.0, "optB88-vdW": 898.0}, {"member": "Mo(C6H6)(CO)3", "note": "At 350 °C in rev-vdW-DF2 the deposit rises in step with the precursor's dose, though the precursor alone deposits almost nothing. That run has only the shared steps, and may crowd the precursor's own O, N or Si differently, so either result may be false. The precursor's carbon has no sink in the model's main runs, so any that stays shuts the face, and limits the growth by assumption. A lack of deposition by the precursor alone, or a window's upper end, is therefore no sign that it's stable. In the other limit, if its carbon can also become graphite with no barrier, which may be too easy, the precursor alone first goes on depositing at 225 °C in rev-vdW-DF2. Only bare C atoms and chains become graphite, so any other fragments can jam the face, and delay that by over 100 K. Near or below the simulated amounts of O*, DFT's layers rebuild the face or react, so their saturation is unsure, and a real face may go on reacting.", "rev-vdW-DF2": 498.0, "r²SCAN+rVV10": 523.0, "optB88-vdW": 498.0, "RPBE": 373.0}, {"member": "Mo(C6H6)2", "note": "Perhaps lower in RPBE. The precursor's carbon has no sink in the model's main runs, so any that stays shuts the face, and limits the growth by assumption. A lack of deposition by the precursor alone, or a window's upper end, is therefore no sign that it's stable. In the other limit, if its carbon can also become graphite with no barrier, which may be too easy, the precursor alone first goes on depositing at 150 °C in rev-vdW-DF2. Only bare C atoms and chains become graphite, so any other fragments can jam the face, and delay that by over 100 K.", "rev-vdW-DF2": 423.0, "r²SCAN+rVV10": 423.0, "optB88-vdW": 423.0}, {"member": "Mo(CH2CHCH2)4", "note": "As the precursor lands, a ligand already lets go of much of its hold on the metal, so its binding includes that, and its first barriers aren't those of the whole molecule. Whether a search finds such a form is partly chance, and can make similar precursors' binding differ by over 2 eV. The precursor's carbon has no sink in the model's main runs, so any that stays shuts the face, and limits the growth by assumption. A lack of deposition by the precursor alone, or a window's upper end, is therefore no sign that it's stable. In the other limit, if its carbon can also become graphite with no barrier, which may be too easy, the precursor alone first goes on depositing at 225 °C in rev-vdW-DF2. Only bare C atoms and chains become graphite, so any other fragments can jam the face, and delay that by over 100 K.", "rev-vdW-DF2": 498.0, "r²SCAN+rVV10": 523.0, "optB88-vdW": 448.0, "RPBE": 448.0}, {"member": "Mo(CH2CHCH2)Cp(CO)2", "note": "With shared crowding, 748 K. As the precursor lands, a ligand already lets go of much of its hold on the metal, so its binding includes that, and its first barriers aren't those of the whole molecule. Whether a search finds such a form is partly chance, and can make similar precursors' binding differ by over 2 eV. The precursor's carbon has no sink in the model's main runs, so any that stays shuts the face, and limits the growth by assumption. A lack of deposition by the precursor alone, or a window's upper end, is therefore no sign that it's stable. In the other limit, if its carbon can also become graphite with no barrier, which may be too easy, the precursor alone first goes on depositing at 525 °C in rev-vdW-DF2. Only bare C atoms and chains become graphite, so any other fragments can jam the face, and delay that by over 100 K. Near or below the simulated amounts of O*, DFT's layers rebuild the face or react, so their saturation is unsure, and a real face may go on reacting.", "rev-vdW-DF2": 798.0, "r²SCAN+rVV10": 873.0, "optB88-vdW": 823.0}, {"member": "Mo(CH2CHCHCH2)3", "note": "As the precursor lands, a ligand already lets go of much of its hold on the metal, so its binding includes that, and its first barriers aren't those of the whole molecule. Whether a search finds such a form is partly chance, and can make similar precursors' binding differ by over 2 eV. The precursor's carbon has no sink in the model's main runs, so any that stays shuts the face, and limits the growth by assumption. A lack of deposition by the precursor alone, or a window's upper end, is therefore no sign that it's stable. In the other limit, if its carbon can also become graphite with no barrier, which may be too easy, the precursor alone first goes on depositing at 125 °C in rev-vdW-DF2. Only bare C atoms and chains become graphite, so any other fragments can jam the face, and delay that by over 100 K.", "rev-vdW-DF2": 398.0, "r²SCAN+rVV10": 423.0, "optB88-vdW": 348.0, "RPBE": 348.0}, {"member": "Mo(CO)6", "note": "Perhaps lower in RPBE. The precursor's carbon has no sink in the model's main runs, so any that stays shuts the face, and limits the growth by assumption. A lack of deposition by the precursor alone, or a window's upper end, is therefore no sign that it's stable. In the other limit, if its carbon can also become graphite with no barrier, which may be too easy, the precursor alone first goes on depositing at 125 °C in rev-vdW-DF2. Only bare C atoms and chains become graphite, so any other fragments can jam the face, and delay that by over 100 K. Near or below the simulated amounts of O*, DFT's layers rebuild the face or react, so their saturation is unsure, and a real face may go on reacting.", "rev-vdW-DF2": 398.0, "r²SCAN+rVV10": 423.0, "optB88-vdW": 398.0}, {"member": "Mo(N(CH3)2)4", "note": "No temperature can be given in RPBE. The precursor's carbon has no sink in the model's main runs, so any that stays shuts the face, and limits the growth by assumption. A lack of deposition by the precursor alone, or a window's upper end, is therefore no sign that it's stable. In the other limit, if its carbon can also become graphite with no barrier, which may be too easy, the precursor alone first goes on depositing at 525 °C in rev-vdW-DF2. Only bare C atoms and chains become graphite, so any other fragments can jam the face, and delay that by over 100 K. Near or below the simulated amounts of CN*, DFT's layers rebuild the face or react, so their saturation is unsure, and a real face may go on reacting.", "rev-vdW-DF2": 798.0, "r²SCAN+rVV10": 848.0, "optB88-vdW": 798.0}, {"member": "Mo(PhEt)2", "note": "No temperature can be given in RPBE. The precursor's carbon has no sink in the model's main runs, so any that stays shuts the face, and limits the growth by assumption. A lack of deposition by the precursor alone, or a window's upper end, is therefore no sign that it's stable. In the other limit, if its carbon can also become graphite with no barrier, which may be too easy, the precursor alone first goes on depositing at 200 °C in rev-vdW-DF2. Only bare C atoms and chains become graphite, so any other fragments can jam the face, and delay that by over 100 K.", "rev-vdW-DF2": 473.0, "r²SCAN+rVV10": 523.0, "optB88-vdW": 473.0}, {"member": "Mo(PhMe)2", "note": "No temperature can be given in RPBE. Its outcome depends on steps whose tops weren't found. The precursor's carbon has no sink in the model's main runs, so any that stays shuts the face, and limits the growth by assumption. A lack of deposition by the precursor alone, or a window's upper end, is therefore no sign that it's stable. In the other limit, if its carbon can also become graphite with no barrier, which may be too easy, the precursor alone first goes on depositing at 100 °C in rev-vdW-DF2. Only bare C atoms and chains become graphite, so any other fragments can jam the face, and delay that by over 100 K.", "rev-vdW-DF2": 373.0, "r²SCAN+rVV10": 373.0, "optB88-vdW": 373.0}, {"member": "Mo(acac)3", "note": "No temperature can be given in r²SCAN+rVV10 and RPBE. As the precursor lands, a ligand already lets go of much of its hold on the metal, so its binding includes that, and its first barriers aren't those of the whole molecule. Whether a search finds such a form is partly chance, and can make similar precursors' binding differ by over 2 eV. The precursor's carbon has no sink in the model's main runs, so any that stays shuts the face, and limits the growth by assumption. A lack of deposition by the precursor alone, or a window's upper end, is therefore no sign that it's stable. In the other limit, if its carbon can also become graphite with no barrier, which may be too easy, the precursor alone first goes on depositing at 625 °C in rev-vdW-DF2. Only bare C atoms and chains become graphite, so any other fragments can jam the face, and delay that by over 100 K. Near or below the simulated amounts of O*, DFT's layers rebuild the face or react, so their saturation is unsure, and a real face may go on reacting.", "rev-vdW-DF2": 898.0, "optB88-vdW": 898.0}, {"member": "MoCp(CO)2(NO)", "note": "The precursor's carbon has no sink in the model's main runs, so any that stays shuts the face, and limits the growth by assumption. A lack of deposition by the precursor alone, or a window's upper end, is therefore no sign that it's stable. In the other limit, if its carbon can also become graphite with no barrier, which may be too easy, the precursor alone first goes on depositing at 575 °C in rev-vdW-DF2. Only bare C atoms and chains become graphite, so any other fragments can jam the face, and delay that by over 100 K. Near or below the simulated amounts of O*, DFT's layers rebuild the face or react, so their saturation is unsure, and a real face may go on reacting.", "rev-vdW-DF2": 848.0, "r²SCAN+rVV10": 923.0, "optB88-vdW": 823.0, "RPBE": 873.0}, {"member": "MoCp2Cl2", "note": "As the precursor lands, a ligand already lets go of much of its hold on the metal, so its binding includes that, and its first barriers aren't those of the whole molecule. Whether a search finds such a form is partly chance, and can make similar precursors' binding differ by over 2 eV. The precursor's carbon has no sink in the model's main runs, so any that stays shuts the face, and limits the growth by assumption. A lack of deposition by the precursor alone, or a window's upper end, is therefore no sign that it's stable. In the other limit, if its carbon can also become graphite with no barrier, which may be too easy, the precursor alone first goes on depositing at 400 °C in rev-vdW-DF2. Only bare C atoms and chains become graphite, so any other fragments can jam the face, and delay that by over 100 K.", "rev-vdW-DF2": 673.0, "r²SCAN+rVV10": 548.0, "optB88-vdW": 673.0, "RPBE": 698.0}, {"member": "MoH2(EtCp)2", "note": "As the precursor lands, a ligand already lets go of much of its hold on the metal, so its binding includes that, and its first barriers aren't those of the whole molecule. Whether a search finds such a form is partly chance, and can make similar precursors' binding differ by over 2 eV. The precursor's carbon has no sink in the model's main runs, so any that stays shuts the face, and limits the growth by assumption. A lack of deposition by the precursor alone, or a window's upper end, is therefore no sign that it's stable. In the other limit, if its carbon can also become graphite with no barrier, which may be too easy, the precursor alone first goes on depositing at 200 °C in rev-vdW-DF2. Only bare C atoms and chains become graphite, so any other fragments can jam the face, and delay that by over 100 K.", "rev-vdW-DF2": 473.0, "r²SCAN+rVV10": 498.0, "optB88-vdW": 473.0, "RPBE": 423.0}, {"member": "MoH2Cp2", "note": "With shared crowding, 473 K. As the precursor lands, a ligand already lets go of much of its hold on the metal, so its binding includes that, and its first barriers aren't those of the whole molecule. Whether a search finds such a form is partly chance, and can make similar precursors' binding differ by over 2 eV. The precursor's carbon has no sink in the model's main runs, so any that stays shuts the face, and limits the growth by assumption. A lack of deposition by the precursor alone, or a window's upper end, is therefore no sign that it's stable. In the other limit, if its carbon can also become graphite with no barrier, which may be too easy, the precursor alone first goes on depositing at 75 °C in rev-vdW-DF2. Only bare C atoms and chains become graphite, so any other fragments can jam the face, and delay that by over 100 K.", "rev-vdW-DF2": 348.0, "r²SCAN+rVV10": 373.0, "optB88-vdW": 448.0, "RPBE": 373.0}, {"member": "MoHCp(CO)3", "note": "With shared crowding, 473 K. The precursor's carbon has no sink in the model's main runs, so any that stays shuts the face, and limits the growth by assumption. A lack of deposition by the precursor alone, or a window's upper end, is therefore no sign that it's stable. In the other limit, if its carbon can also become graphite with no barrier, which may be too easy, the precursor alone first goes on depositing at 250 °C in rev-vdW-DF2. Only bare C atoms and chains become graphite, so any other fragments can jam the face, and delay that by over 100 K. Near or below the simulated amounts of O*, DFT's layers rebuild the face or react, so their saturation is unsure, and a real face may go on reacting.", "rev-vdW-DF2": 523.0, "r²SCAN+rVV10": 548.0, "optB88-vdW": 498.0, "RPBE": 423.0}, {"member": "MoO2(acac)2", "note": "No temperature can be given in r²SCAN+rVV10 and RPBE. The precursor's carbon has no sink in the model's main runs, so any that stays shuts the face, and limits the growth by assumption. A lack of deposition by the precursor alone, or a window's upper end, is therefore no sign that it's stable. In the other limit, if its carbon can also become graphite with no barrier, which may be too easy, the precursor alone first goes on depositing at 625 °C in rev-vdW-DF2. Only bare C atoms and chains become graphite, so any other fragments can jam the face, and delay that by over 100 K. Near or below the simulated amounts of O*, DFT's layers rebuild the face or react, so their saturation is unsure, and a real face may go on reacting.", "rev-vdW-DF2": 898.0, "optB88-vdW": 898.0}]}, {"quantity": "the width of the film's window of self-limited growth up to 400 °C, in K (25 for each temperature in it)", "methods_and_checks": ["Our own mean-field simulations of thermal ALD on one face of the film, every 25 °C from 50 to 650 °C, with rate constants from plane-wave DFT: rev-vdW-DF2's structures and vibrations, and each functional's single points. Doses are 10 Pa of the precursor for 2 s and 100 Pa of each co-reactant for 10 s. optB88-vdW is close kin to rev-vdW-DF2, and RPBE has no dispersion, which can give a molecule a false barrier to landing. The model has only the film's own surface and buries free carbon only where a quantity says so, so it can miss the decomposition that ends a real window. It assumes that by-products never return, so that an uphill cycle can run, that a dose of Si or B limits itself, and that just one layer of a compound film can react in a cycle, and mixes freely. It also assumes that H and a co-reactant's own species don't crowd the precursor's, though in DFT's layers they do. Many windows rest on that, so a note gives rev-vdW-DF2's value with shared crowding where it differs. Each cycle has its own list of steps, whose choice can change a carbon-bearing precursor's growth hundreds of times, and decide whether there is any. A full layer can jam, since a step's products need their whole size in it, which can give a false lack of growth. Growth can be very sensitive to those sizes: making one residue 7% smaller cut one cycle's a hundredfold, and giving fragments that differ only in H their own sizes, in place of one, moved some onsets by over 200 K, in several functionals alike. Growth counts as the film's where it's near its composition, the precursor doesn't go on depositing with its residues, and no one foreign solid stays favoured, with over one atom a nm² of its foreign elements on the face, through all the doses (in unlimited growth, the precursor's) of the last cycle, or of most of the last ones where they swing. One usually is after some dose, so a real film may be impure. Growth doesn't count as self-limited where a longer dose of the precursor, or of a co-reactant with Al or Zn, was found to raise the deposit steeply, to several layers. All four functionals put every checked deposition from a halide, a carbonyl or RuO4 too far uphill, by about half of its enthalpy's mean size, so a lack of growth, or etching, may be false even where they agree. This model missed our pass mark against published processes (70% of each outcome right, and temperatures within 50 K, better than guessing their median and 75% in order). So did an earlier version, whose cases guided its changes. It ran at its own doses, on flat faces, and is fitted to no case, but wasn't built blind to any. Growth counted, self-limited or not, at any temperature that the paper tried, unless one foreign solid stayed favoured. The figures are rev-vdW-DF2's. Its new cases are too few for a pass. Of 6 processes that grew the metal, it grew it in 3, but all of those are just old cases with one more dose. In 6 that grew an oxide or a nitride, it grew no metal, but nothing else either. For 7 precursors, its temperatures of decomposition were a mean 219 K from the published ones (42% of the absolute temperature; +162 K with its sign), or 120 K (23%; +40 K) if their carbon can become graphite, against 85 K for guessing their median. Many of the published ones are only upper bounds, and one is disputed. On the old cases, which are no test of the changes, it grew the metal in 19 of the 24 that did (RPBE in 4, and rev-vdW-DF2 in 2 if every adsorbate crowds every other), and wrongly in 3 of the 11 that didn't. It was off by 78 K (16%; +58 K) in 18 lowest reported temperatures of growth, against 47 K for guessing, and by 267 K (50%; +255 K) in 8 of decomposition, or 126 K (24%; +37 K) with graphite, against 86 K. Temperatures outside 50 to 650 °C count as those ends, and without graphite 9 of the 15 precursors didn't decompose below 650 °C. Most of the processes that grew the metal burn the ligands of Ru, Rh or Ir, and none confirms the model's growth from a chloride, or of a silicide or an aluminide. The model also missed our pass mark on published processes for Co, Cu, Ni, Pt, W and four nitrides, with no silicide or aluminide among them. They were listed beforehand, but the model was then changed after runs on closely related cycles, and a few weren't calculated. In rev-vdW-DF2 it grew the metal in 13 of 15 that did (7 if every adsorbate crowds every other, and 4 in RPBE), though two of those were only a Cu precursor's own decomposition. The count stayed at 13 until more of nitrogen's steps were added, which made it 14, but that came after these results had been seen, so the gain is no test. It grew the metal in just 2 of 12 more that had been set aside as poorer tests. It grew a conducting nitride in 2 of 10 that did, and only from 450 °C. Of 28 that gave an oxide, another nitride or nothing, it wrongly grew the conductor in 11 (4 with that crowding), and nothing in 14. With O₂ or O₃ as the only co-reactant, all 12 processes of Co, Cu, Ni and W really gave oxides, but it gave the metal in 7. It was off by a mean 122 K (23% of the absolute temperature; +89 K with its sign) in 11 lowest reported temperatures of growth, most of all on the nitrides, against 79 K for guessing their median. In 11 temperatures of decomposition, many only bounds and none on Cu or Ni, it was off by 264 K (51%; +264 K), or 135 K (26%; +84 K) with graphite, against 66 K. Those figures count as 650 °C the 2 that didn't grow below that, and the 7 that didn't decompose (1 with graphite)."], "members": [{"member": "Mo((CH3)3CN)2(N(CH3)2)2", "note": "The precursor's carbon has no sink in the model's main runs, so any that stays shuts the face, and limits the growth by assumption. A lack of deposition by the precursor alone, or a window's upper end, is therefore no sign that it's stable. In the other limit, if its carbon can also become graphite with no barrier, which may be too easy, the precursor alone first goes on depositing at 550 °C in rev-vdW-DF2. Only bare C atoms and chains become graphite, so any other fragments can jam the face, and delay that by over 100 K. Near or below the simulated amounts of CN* and O*, DFT's layers rebuild the face or react, so their saturation is unsure, and a real face may go on reacting.", "rev-vdW-DF2": 0.0, "r²SCAN+rVV10": 0.0, "optB88-vdW": 0.0, "RPBE": 0.0}, {"member": "Mo((CH3)3CN)2Cl2", "note": "The precursor's carbon has no sink in the model's main runs, so any that stays shuts the face, and limits the growth by assumption. A lack of deposition by the precursor alone, or a window's upper end, is therefore no sign that it's stable. In the other limit, if its carbon can also become graphite with no barrier, which may be too easy, the precursor alone first goes on depositing at 625 °C in rev-vdW-DF2. Only bare C atoms and chains become graphite, so any other fragments can jam the face, and delay that by over 100 K. Near or below the simulated amounts of O*, DFT's layers rebuild the face or react, so their saturation is unsure, and a real face may go on reacting.", "rev-vdW-DF2": 0.0, "r²SCAN+rVV10": 0.0, "optB88-vdW": 0.0, "RPBE": 0.0}, {"member": "Mo(C6H6)(CO)3", "note": "At 350 °C in rev-vdW-DF2 the deposit rises in step with the precursor's dose, though the precursor alone deposits almost nothing. That run has only the shared steps, and may crowd the precursor's own O, N or Si differently, so either result may be false. The precursor's carbon has no sink in the model's main runs, so any that stays shuts the face, and limits the growth by assumption. A lack of deposition by the precursor alone, or a window's upper end, is therefore no sign that it's stable. In the other limit, if its carbon can also become graphite with no barrier, which may be too easy, the precursor alone first goes on depositing at 225 °C in rev-vdW-DF2. Only bare C atoms and chains become graphite, so any other fragments can jam the face, and delay that by over 100 K. Growth counts as self-limited at 650 °C in RPBE, though it's unlimited at a lower temperature. Only thresholds tell the two apart, so it may still rise in step with the dose. Near or below the simulated amounts of O*, DFT's layers rebuild the face or react, so their saturation is unsure, and a real face may go on reacting.", "rev-vdW-DF2": 0.0, "r²SCAN+rVV10": 0.0, "optB88-vdW": 0.0, "RPBE": 0.0}, {"member": "Mo(C6H6)2", "note": "The precursor's carbon has no sink in the model's main runs, so any that stays shuts the face, and limits the growth by assumption. A lack of deposition by the precursor alone, or a window's upper end, is therefore no sign that it's stable. In the other limit, if its carbon can also become graphite with no barrier, which may be too easy, the precursor alone first goes on depositing at 150 °C in rev-vdW-DF2. Only bare C atoms and chains become graphite, so any other fragments can jam the face, and delay that by over 100 K. Growth counts as self-limited at 500 to 650 °C in rev-vdW-DF2; 550 to 650 °C in r²SCAN+rVV10, though it's unlimited at a lower temperature. Only thresholds tell the two apart, so it may still rise in step with the dose. Growth counts as self-limited at 325 to 400 °C in RPBE, but may not be saturated, since at up to 100 K less the deposit rises steeply with a longer dose. Near or below the simulated amounts of O*, DFT's layers rebuild the face or react, so their saturation is unsure, and a real face may go on reacting.", "rev-vdW-DF2": 0.0, "r²SCAN+rVV10": 0.0, "optB88-vdW": 0.0, "RPBE": 0.0}, {"member": "Mo(CH2CHCH2)4", "note": "With shared crowding, 0 K. The precursor's own deposition leaves 0 K of rev-vdW-DF2's window if its carbon can also become graphite with no barrier. At 400 °C rev-vdW-DF2 favours solid C after Mo(CH2CHCH2)4, by 0.46 eV an atom; and MoO2 after O2, by 1.51 eV an atom; and MoO2 after NH3, by 1.24 eV an atom. The model keeps such atoms on top, for another dose to remove, so a real film may be less pure, or that solid. As the precursor lands, a ligand already lets go of much of its hold on the metal, so its binding includes that, and its first barriers aren't those of the whole molecule. Whether a search finds such a form is partly chance, and can make similar precursors' binding differ by over 2 eV. The precursor's carbon has no sink in the model's main runs, so any that stays shuts the face, and limits the growth by assumption. A lack of deposition by the precursor alone, or a window's upper end, is therefore no sign that it's stable. In the other limit, if its carbon can also become graphite with no barrier, which may be too easy, the precursor alone first goes on depositing at 225 °C in rev-vdW-DF2. Only bare C atoms and chains become graphite, so any other fragments can jam the face, and delay that by over 100 K. Near or below the simulated amounts of O*, DFT's layers rebuild the face or react, so their saturation is unsure, and a real face may go on reacting.", "rev-vdW-DF2": 25.0, "r²SCAN+rVV10": 0.0, "optB88-vdW": 25.0, "RPBE": 75.0}, {"member": "Mo(CH2CHCH2)Cp(CO)2", "note": "With shared crowding, 0 K. At 400 °C rev-vdW-DF2 favours solid C after Mo(CH2CHCH2)Cp(CO)2, by 0.78 eV an atom; and MoO2 after O2, by 1.51 eV an atom; and MoO2 after NH3, by 1.24 eV an atom. The model keeps such atoms on top, for another dose to remove, so a real film may be less pure, or that solid. As the precursor lands, a ligand already lets go of much of its hold on the metal, so its binding includes that, and its first barriers aren't those of the whole molecule. Whether a search finds such a form is partly chance, and can make similar precursors' binding differ by over 2 eV. The precursor's carbon has no sink in the model's main runs, so any that stays shuts the face, and limits the growth by assumption. A lack of deposition by the precursor alone, or a window's upper end, is therefore no sign that it's stable. In the other limit, if its carbon can also become graphite with no barrier, which may be too easy, the precursor alone first goes on depositing at 525 °C in rev-vdW-DF2. Only bare C atoms and chains become graphite, so any other fragments can jam the face, and delay that by over 100 K. Near or below the simulated amounts of O*, DFT's layers rebuild the face or react, so their saturation is unsure, and a real face may go on reacting.", "rev-vdW-DF2": 50.0, "r²SCAN+rVV10": 0.0, "optB88-vdW": 25.0, "RPBE": 100.0}, {"member": "Mo(CH2CHCHCH2)3", "note": "As the precursor lands, a ligand already lets go of much of its hold on the metal, so its binding includes that, and its first barriers aren't those of the whole molecule. Whether a search finds such a form is partly chance, and can make similar precursors' binding differ by over 2 eV. The precursor's carbon has no sink in the model's main runs, so any that stays shuts the face, and limits the growth by assumption. A lack of deposition by the precursor alone, or a window's upper end, is therefore no sign that it's stable. In the other limit, if its carbon can also become graphite with no barrier, which may be too easy, the precursor alone first goes on depositing at 125 °C in rev-vdW-DF2. Only bare C atoms and chains become graphite, so any other fragments can jam the face, and delay that by over 100 K. Near or below the simulated amounts of O*, DFT's layers rebuild the face or react, so their saturation is unsure, and a real face may go on reacting.", "rev-vdW-DF2": 0.0, "r²SCAN+rVV10": 0.0, "optB88-vdW": 0.0, "RPBE": 75.0}, {"member": "Mo(CO)6", "note": "The precursor's carbon has no sink in the model's main runs, so any that stays shuts the face, and limits the growth by assumption. A lack of deposition by the precursor alone, or a window's upper end, is therefore no sign that it's stable. In the other limit, if its carbon can also become graphite with no barrier, which may be too easy, the precursor alone first goes on depositing at 125 °C in rev-vdW-DF2. Only bare C atoms and chains become graphite, so any other fragments can jam the face, and delay that by over 100 K. Near or below the simulated amounts of O*, DFT's layers rebuild the face or react, so their saturation is unsure, and a real face may go on reacting.", "rev-vdW-DF2": 0.0, "r²SCAN+rVV10": 0.0, "optB88-vdW": 0.0, "RPBE": 0.0}, {"member": "Mo(N(CH3)2)4", "note": "The precursor's carbon has no sink in the model's main runs, so any that stays shuts the face, and limits the growth by assumption. A lack of deposition by the precursor alone, or a window's upper end, is therefore no sign that it's stable. In the other limit, if its carbon can also become graphite with no barrier, which may be too easy, the precursor alone first goes on depositing at 525 °C in rev-vdW-DF2. Only bare C atoms and chains become graphite, so any other fragments can jam the face, and delay that by over 100 K. Near or below the simulated amounts of CN* and O*, DFT's layers rebuild the face or react, so their saturation is unsure, and a real face may go on reacting.", "rev-vdW-DF2": 0.0, "r²SCAN+rVV10": 0.0, "optB88-vdW": 0.0, "RPBE": 0.0}, {"member": "Mo(PF3)6", "note": "Near or below the simulated amounts of O*, DFT's layers rebuild the face or react, so their saturation is unsure, and a real face may go on reacting.", "rev-vdW-DF2": 0.0, "r²SCAN+rVV10": 0.0, "optB88-vdW": 0.0, "RPBE": 0.0}, {"member": "Mo(PhEt)2", "note": "With shared crowding, 0 K. The precursor's own deposition leaves 0 K of rev-vdW-DF2's window if its carbon can also become graphite with no barrier. At 400 °C rev-vdW-DF2 favours solid MoC after Mo(PhEt)2, by 0.37 eV an atom; and MoO2 after O2, by 1.51 eV an atom; and MoO2 after NH3, by 1.24 eV an atom. The model keeps such atoms on top, for another dose to remove, so a real film may be less pure, or that solid. The precursor's carbon has no sink in the model's main runs, so any that stays shuts the face, and limits the growth by assumption. A lack of deposition by the precursor alone, or a window's upper end, is therefore no sign that it's stable. In the other limit, if its carbon can also become graphite with no barrier, which may be too easy, the precursor alone first goes on depositing at 200 °C in rev-vdW-DF2. Only bare C atoms and chains become graphite, so any other fragments can jam the face, and delay that by over 100 K. Near or below the simulated amounts of O*, DFT's layers rebuild the face or react, so their saturation is unsure, and a real face may go on reacting.", "rev-vdW-DF2": 50.0, "r²SCAN+rVV10": 0.0, "optB88-vdW": 25.0, "RPBE": 0.0}, {"member": "Mo(PhMe)2", "note": "With shared crowding, 0 K. The precursor's own deposition leaves 0 K of rev-vdW-DF2's window if its carbon can also become graphite with no barrier. At 400 °C rev-vdW-DF2 favours solid C after Mo(PhMe)2, by 0.43 eV an atom; and MoO2 after O2, by 1.51 eV an atom; and MoO2 after NH3, by 1.24 eV an atom. The model keeps such atoms on top, for another dose to remove, so a real film may be less pure, or that solid. Its outcome depends on steps whose tops weren't found. The precursor's carbon has no sink in the model's main runs, so any that stays shuts the face, and limits the growth by assumption. A lack of deposition by the precursor alone, or a window's upper end, is therefore no sign that it's stable. In the other limit, if its carbon can also become graphite with no barrier, which may be too easy, the precursor alone first goes on depositing at 100 °C in rev-vdW-DF2. Only bare C atoms and chains become graphite, so any other fragments can jam the face, and delay that by over 100 K. Near or below the simulated amounts of O*, DFT's layers rebuild the face or react, so their saturation is unsure, and a real face may go on reacting.", "rev-vdW-DF2": 50.0, "r²SCAN+rVV10": 0.0, "optB88-vdW": 50.0, "RPBE": 0.0}, {"member": "Mo(acac)3", "note": "As the precursor lands, a ligand already lets go of much of its hold on the metal, so its binding includes that, and its first barriers aren't those of the whole molecule. Whether a search finds such a form is partly chance, and can make similar precursors' binding differ by over 2 eV. The precursor's carbon has no sink in the model's main runs, so any that stays shuts the face, and limits the growth by assumption. A lack of deposition by the precursor alone, or a window's upper end, is therefore no sign that it's stable. In the other limit, if its carbon can also become graphite with no barrier, which may be too easy, the precursor alone first goes on depositing at 625 °C in rev-vdW-DF2. Only bare C atoms and chains become graphite, so any other fragments can jam the face, and delay that by over 100 K. Near or below the simulated amounts of O*, DFT's layers rebuild the face or react, so their saturation is unsure, and a real face may go on reacting.", "rev-vdW-DF2": 0.0, "r²SCAN+rVV10": 0.0, "optB88-vdW": 0.0, "RPBE": 50.0}, {"member": "MoBr4", "note": "Up to 400 °C the film is etched as MoOBr3 in only some functionals (375 to 400 °C in RPBE), so that may be their error. Near or below the simulated amounts of O*, DFT's layers rebuild the face or react, so their saturation is unsure, and a real face may go on reacting.", "rev-vdW-DF2": 0.0, "r²SCAN+rVV10": 0.0, "optB88-vdW": 0.0, "RPBE": 0.0}, {"member": "MoCl4", "note": "Near or below the simulated amounts of O*, DFT's layers rebuild the face or react, so their saturation is unsure, and a real face may go on reacting.", "rev-vdW-DF2": 0.0, "r²SCAN+rVV10": 0.0, "optB88-vdW": 0.0, "RPBE": 0.0}, {"member": "MoCl5", "note": "MoCl4 leaves as fast as its vapour pressure in the model allows at 50 °C in optB88-vdW. That rate is an upper bound, and the pressure can be several powers of ten off, so any etching, onset or end of growth there is unsure. Near or below the simulated amounts of O*, DFT's layers rebuild the face or react, so their saturation is unsure, and a real face may go on reacting.", "rev-vdW-DF2": 0.0, "r²SCAN+rVV10": 0.0, "optB88-vdW": 0.0, "RPBE": 0.0}, {"member": "MoCp(CO)2(NO)", "note": "The precursor's carbon has no sink in the model's main runs, so any that stays shuts the face, and limits the growth by assumption. A lack of deposition by the precursor alone, or a window's upper end, is therefore no sign that it's stable. In the other limit, if its carbon can also become graphite with no barrier, which may be too easy, the precursor alone first goes on depositing at 575 °C in rev-vdW-DF2. Only bare C atoms and chains become graphite, so any other fragments can jam the face, and delay that by over 100 K. At 400 °C in rev-vdW-DF2; 375 to 400 and 450 °C in optB88-vdW; 375 °C in RPBE the cycles don't settle, but swing, and their mean is given. Such swings need the model's uniform layer, and may not be real. Near or below the simulated amounts of O*, DFT's layers rebuild the face or react, so their saturation is unsure, and a real face may go on reacting.", "rev-vdW-DF2": 0.0, "r²SCAN+rVV10": 0.0, "optB88-vdW": 0.0, "RPBE": 0.0}, {"member": "MoCp2Cl2", "note": "As the precursor lands, a ligand already lets go of much of its hold on the metal, so its binding includes that, and its first barriers aren't those of the whole molecule. Whether a search finds such a form is partly chance, and can make similar precursors' binding differ by over 2 eV. The precursor's carbon has no sink in the model's main runs, so any that stays shuts the face, and limits the growth by assumption. A lack of deposition by the precursor alone, or a window's upper end, is therefore no sign that it's stable. In the other limit, if its carbon can also become graphite with no barrier, which may be too easy, the precursor alone first goes on depositing at 400 °C in rev-vdW-DF2. Only bare C atoms and chains become graphite, so any other fragments can jam the face, and delay that by over 100 K. Near or below the simulated amounts of O*, DFT's layers rebuild the face or react, so their saturation is unsure, and a real face may go on reacting.", "rev-vdW-DF2": 0.0, "r²SCAN+rVV10": 0.0, "optB88-vdW": 0.0, "RPBE": 0.0}, {"member": "MoH2(EtCp)2", "note": "As the precursor lands, a ligand already lets go of much of its hold on the metal, so its binding includes that, and its first barriers aren't those of the whole molecule. Whether a search finds such a form is partly chance, and can make similar precursors' binding differ by over 2 eV. The precursor's carbon has no sink in the model's main runs, so any that stays shuts the face, and limits the growth by assumption. A lack of deposition by the precursor alone, or a window's upper end, is therefore no sign that it's stable. In the other limit, if its carbon can also become graphite with no barrier, which may be too easy, the precursor alone first goes on depositing at 200 °C in rev-vdW-DF2. Only bare C atoms and chains become graphite, so any other fragments can jam the face, and delay that by over 100 K. Near or below the simulated amounts of O*, DFT's layers rebuild the face or react, so their saturation is unsure, and a real face may go on reacting.", "rev-vdW-DF2": 0.0, "r²SCAN+rVV10": 0.0, "optB88-vdW": 0.0, "RPBE": 0.0}, {"member": "MoH2Cp2", "note": "With shared crowding, 0 K. The precursor's own deposition leaves 0 K of rev-vdW-DF2's window if its carbon can also become graphite with no barrier. At 400 °C rev-vdW-DF2 favours solid C after MoH2Cp2, by 1.32 eV an atom; and MoO2 after O2, by 1.51 eV an atom; and MoO2 after NH3, by 1.24 eV an atom. The model keeps such atoms on top, for another dose to remove, so a real film may be less pure, or that solid. As the precursor lands, a ligand already lets go of much of its hold on the metal, so its binding includes that, and its first barriers aren't those of the whole molecule. Whether a search finds such a form is partly chance, and can make similar precursors' binding differ by over 2 eV. The precursor's carbon has no sink in the model's main runs, so any that stays shuts the face, and limits the growth by assumption. A lack of deposition by the precursor alone, or a window's upper end, is therefore no sign that it's stable. In the other limit, if its carbon can also become graphite with no barrier, which may be too easy, the precursor alone first goes on depositing at 75 °C in rev-vdW-DF2. Only bare C atoms and chains become graphite, so any other fragments can jam the face, and delay that by over 100 K. At 100 °C in r²SCAN+rVV10 the cycles don't settle, but swing, and their mean is given. Such swings need the model's uniform layer, and may not be real. Near or below the simulated amounts of O*, DFT's layers rebuild the face or react, so their saturation is unsure, and a real face may go on reacting.", "rev-vdW-DF2": 50.0, "r²SCAN+rVV10": 0.0, "optB88-vdW": 25.0, "RPBE": 125.0}, {"member": "MoHCp(CO)3", "note": "With shared crowding, 0 K. The precursor's own deposition leaves 0 K of rev-vdW-DF2's window if its carbon can also become graphite with no barrier. At 400 °C rev-vdW-DF2 favours solid C after MoHCp(CO)3, by 1.32 eV an atom; and MoO2 after O2, by 1.51 eV an atom; and MoO2 after NH3, by 1.24 eV an atom. The model keeps such atoms on top, for another dose to remove, so a real film may be less pure, or that solid. The precursor's carbon has no sink in the model's main runs, so any that stays shuts the face, and limits the growth by assumption. A lack of deposition by the precursor alone, or a window's upper end, is therefore no sign that it's stable. In the other limit, if its carbon can also become graphite with no barrier, which may be too easy, the precursor alone first goes on depositing at 250 °C in rev-vdW-DF2. Only bare C atoms and chains become graphite, so any other fragments can jam the face, and delay that by over 100 K. Growth counts as self-limited at 250 to 650 °C in RPBE, though it's unlimited at a lower temperature. Only thresholds tell the two apart, so it may still rise in step with the dose. Near or below the simulated amounts of O*, DFT's layers rebuild the face or react, so their saturation is unsure, and a real face may go on reacting.", "rev-vdW-DF2": 50.0, "r²SCAN+rVV10": 0.0, "optB88-vdW": 25.0, "RPBE": 100.0}, {"member": "MoI4", "note": "MoI3 leaves as fast as its vapour pressure in the model allows at 400 to 425 °C in rev-vdW-DF2; 425 to 525 °C in r²SCAN+rVV10; 425 to 450 °C in optB88-vdW. That rate is an upper bound, and the pressure can be several powers of ten off, so any etching, onset or end of growth there is unsure. In rev-vdW-DF2 MoI4's dose is over 10,000 times its vapour pressure at 50 to 75 °C, so it would probably just condense there. The model doesn't let it, so any growth there may be false. Near or below the simulated amounts of O*, DFT's layers rebuild the face or react, so their saturation is unsure, and a real face may go on reacting.", "rev-vdW-DF2": 0.0, "r²SCAN+rVV10": 0.0, "optB88-vdW": 0.0, "RPBE": 0.0}, {"member": "MoO2(acac)2", "note": "The precursor's carbon has no sink in the model's main runs, so any that stays shuts the face, and limits the growth by assumption. A lack of deposition by the precursor alone, or a window's upper end, is therefore no sign that it's stable. In the other limit, if its carbon can also become graphite with no barrier, which may be too easy, the precursor alone first goes on depositing at 625 °C in rev-vdW-DF2. Only bare C atoms and chains become graphite, so any other fragments can jam the face, and delay that by over 100 K. Near or below the simulated amounts of O*, DFT's layers rebuild the face or react, so their saturation is unsure, and a real face may go on reacting.", "rev-vdW-DF2": 0.0, "r²SCAN+rVV10": 0.0, "optB88-vdW": 0.0, "RPBE": 0.0}, {"member": "MoO2Br2", "note": "Near or below the simulated amounts of O*, DFT's layers rebuild the face or react, so their saturation is unsure, and a real face may go on reacting.", "rev-vdW-DF2": 0.0, "r²SCAN+rVV10": 0.0, "optB88-vdW": 0.0, "RPBE": 0.0}, {"member": "MoO2Cl2", "note": "Near or below the simulated amounts of O*, DFT's layers rebuild the face or react, so their saturation is unsure, and a real face may go on reacting.", "rev-vdW-DF2": 0.0, "r²SCAN+rVV10": 0.0, "optB88-vdW": 0.0, "RPBE": 0.0}, {"member": "MoO2I2", "note": "In rev-vdW-DF2 MoO2I2's dose is over 10,000 times its vapour pressure at 50 to 75 °C, so it would probably just condense there. The model doesn't let it, so any growth there may be false. Near or below the simulated amounts of O*, DFT's layers rebuild the face or react, so their saturation is unsure, and a real face may go on reacting.", "rev-vdW-DF2": 0.0, "r²SCAN+rVV10": 0.0, "optB88-vdW": 0.0, "RPBE": 0.0}, {"member": "MoOCl3", "note": "MoCl3 or MoCl4 or MoOCl2 leaves as fast as its vapour pressure in the model allows at 50 to 150 and 350 to 375 °C in optB88-vdW. That rate is an upper bound, and the pressure can be several powers of ten off, so any etching, onset or end of growth there is unsure. Near or below the simulated amounts of O*, DFT's layers rebuild the face or react, so their saturation is unsure, and a real face may go on reacting.", "rev-vdW-DF2": 0.0, "r²SCAN+rVV10": 0.0, "optB88-vdW": 0.0, "RPBE": 0.0}, {"member": "MoOCl4", "note": "Near or below the simulated amounts of O*, DFT's layers rebuild the face or react, so their saturation is unsure, and a real face may go on reacting.", "rev-vdW-DF2": 0.0, "r²SCAN+rVV10": 0.0, "optB88-vdW": 0.0, "RPBE": 0.0}], "agreement": {"margin": 25.0, "all methods but RPBE": {"on_each_member's_sign": {"agree": 0, "disagree": 0, "too_close_to_tell": 28}, "on_each_pair's_order": {"agree": 0, "disagree": 0, "too_close_to_tell": 378}}, "all methods": {"on_each_member's_sign": {"agree": 0, "disagree": 0, "too_close_to_tell": 28}, "on_each_pair's_order": {"agree": 0, "disagree": 4, "too_close_to_tell": 374}}, "r²SCAN+rVV10 against rev-vdW-DF2": {"on_each_member's_sign": {"agree": 0, "disagree": 0, "too_close_to_tell": 28}, "on_each_pair's_order": {"agree": 0, "disagree": 0, "too_close_to_tell": 378}, "mean_difference": -9.82, "mean_absolute_difference_as_percent_of_the_mean_size": null, "mean_absolute_difference_in_changes_between_members_as_percent_of_their_mean_size": null}, "optB88-vdW against rev-vdW-DF2": {"on_each_member's_sign": {"agree": 1, "disagree": 0, "too_close_to_tell": 27}, "on_each_pair's_order": {"agree": 22, "disagree": 0, "too_close_to_tell": 356}, "mean_difference": -3.57, "mean_absolute_difference_as_percent_of_the_mean_size": null, "mean_absolute_difference_in_changes_between_members_as_percent_of_their_mean_size": null}, "RPBE against rev-vdW-DF2": {"on_each_member's_sign": {"agree": 3, "disagree": 0, "too_close_to_tell": 25}, "on_each_pair's_order": {"agree": 64, "disagree": 4, "too_close_to_tell": 310}, "mean_difference": 8.93, "mean_absolute_difference_as_percent_of_the_mean_size": null, "mean_absolute_difference_in_changes_between_members_as_percent_of_their_mean_size": null}}}]}